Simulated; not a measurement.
{"series": "Thermal ALD on Ir(211) with H2", "what_changes": "the metal's precursor", "about": "These values are gathered from the members' own records, and the series may have further members that aren't given here. A pair of members is compared in the methods that have both. The methods disagree on it if two put it in opposite orders, each by more than any stated margin, and it's otherwise too close to tell if one is within that margin. Signs are counted likewise. A percentage is null where the mean size is within the margin. Agreement between methods doesn't show that they're right.", "quantities": [{"quantity": "the lowest temperature at which the film grows, limited or not, in K", "methods_and_checks": ["Our own mean-field simulations of thermal ALD on one face of the film, every 25 °C from 50 to 650 °C, with rate constants from plane-wave DFT: rev-vdW-DF2's structures and vibrations, and each functional's single points. Doses are 10 Pa of the precursor for 2 s and 100 Pa of each co-reactant for 10 s. optB88-vdW is close kin to rev-vdW-DF2, and RPBE has no dispersion, which can give a molecule a false barrier to landing. The model has only the film's own surface and buries free carbon only where a quantity says so, so it can miss the decomposition that ends a real window. It assumes that by-products never return, so that an uphill cycle can run, that a dose of Si or B limits itself, and that just one layer of a compound film can react in a cycle, and mixes freely. It also assumes that H and a co-reactant's own species don't crowd the precursor's, though in DFT's layers they do. Many windows rest on that, so a note gives rev-vdW-DF2's value with shared crowding where it differs. Each cycle has its own list of steps, whose choice can change a carbon-bearing precursor's growth hundreds of times, and decide whether there is any. A full layer can jam, since a step's products need their whole size in it, which can give a false lack of growth. Growth can be very sensitive to those sizes: making one residue 7% smaller cut one cycle's a hundredfold, and giving fragments that differ only in H their own sizes, in place of one, moved some onsets by over 200 K, in several functionals alike. Growth counts as the film's where it's near its composition, the precursor doesn't go on depositing with its residues, and no one foreign solid stays favoured, with over one atom a nm² of its foreign elements on the face, through all the doses (in unlimited growth, the precursor's) of the last cycle, or of most of the last ones where they swing. One usually is after some dose, so a real film may be impure. Growth doesn't count as self-limited where a longer dose of the precursor, or of a co-reactant with Al or Zn, was found to raise the deposit steeply, to several layers. All four functionals put every checked deposition from a halide, a carbonyl or RuO4 too far uphill, by about half of its enthalpy's mean size, so a lack of growth, or etching, may be false even where they agree. This model missed our pass mark against published processes (70% of each outcome right, and temperatures within 50 K, better than guessing their median and 75% in order). So did an earlier version, whose cases guided its changes. It ran at its own doses, on flat faces, and is fitted to no case, but wasn't built blind to any. Growth counted, self-limited or not, at any temperature that the paper tried, unless one foreign solid stayed favoured. The figures are rev-vdW-DF2's. Its new cases are too few for a pass. Of 6 processes that grew the metal, it grew it in 3, but all of those are just old cases with one more dose. In 6 that grew an oxide or a nitride, it grew no metal, but nothing else either. For 7 precursors, its temperatures of decomposition were a mean 219 K from the published ones (42% of the absolute temperature; +162 K with its sign), or 120 K (23%; +40 K) if their carbon can become graphite, against 85 K for guessing their median. Many of the published ones are only upper bounds, and one is disputed. On the old cases, which are no test of the changes, it grew the metal in 19 of the 24 that did (RPBE in 4, and rev-vdW-DF2 in 2 if every adsorbate crowds every other), and wrongly in 3 of the 11 that didn't. It was off by 78 K (16%; +58 K) in 18 lowest reported temperatures of growth, against 47 K for guessing, and by 267 K (50%; +255 K) in 8 of decomposition, or 126 K (24%; +37 K) with graphite, against 86 K. Temperatures outside 50 to 650 °C count as those ends, and without graphite 9 of the 15 precursors didn't decompose below 650 °C. Most of the processes that grew the metal burn the ligands of Ru, Rh or Ir, and none confirms the model's growth from a chloride, or of a silicide or an aluminide. The model also missed our pass mark on published processes for Co, Cu, Ni, Pt, W and four nitrides, with no silicide or aluminide among them. They were listed beforehand, but the model was then changed after runs on closely related cycles, and a few weren't calculated. In rev-vdW-DF2 it grew the metal in 13 of 15 that did (7 if every adsorbate crowds every other, and 4 in RPBE), though two of those were only a Cu precursor's own decomposition. The count stayed at 13 until more of nitrogen's steps were added, which made it 14, but that came after these results had been seen, so the gain is no test. It grew the metal in just 2 of 12 more that had been set aside as poorer tests. It grew a conducting nitride in 2 of 10 that did, and only from 450 °C. Of 28 that gave an oxide, another nitride or nothing, it wrongly grew the conductor in 11 (4 with that crowding), and nothing in 14. With O₂ or O₃ as the only co-reactant, all 12 processes of Co, Cu, Ni and W really gave oxides, but it gave the metal in 7. It was off by a mean 122 K (23% of the absolute temperature; +89 K with its sign) in 11 lowest reported temperatures of growth, most of all on the nitrides, against 79 K for guessing their median. In 11 temperatures of decomposition, many only bounds and none on Cu or Ni, it was off by 264 K (51%; +264 K), or 135 K (26%; +84 K) with graphite, against 66 K. Those figures count as 650 °C the 2 that didn't grow below that, and the 7 that didn't decompose (1 with graphite)."], "members": [{"member": "Ir(C2H4)2(acac)", "note": "With shared crowding, 498 K. The cycles already deposit from 423 K in rev-vdW-DF2 (solid C), 448 K in r²SCAN+rVV10 (solid C) and 448 K in optB88-vdW (solid C), and only the favouring of that solid keeps this from counting. How much of it would form wasn't calculated. At 300 °C rev-vdW-DF2 favours solid C after Ir(C2H4)2(acac), by 1.07 eV an atom. The model keeps such atoms on top, for another dose to remove, so a real film may be less pure, or that solid. In the model all sites are alike, and each fragment and top has the best place that was found, so on this face every site can act as the step's edge, and the terraces have no paths of their own. The precursor's carbon has no sink in the model's main runs, so any that stays shuts the face, and limits the growth by assumption. A lack of deposition by the precursor alone, or a window's upper end, is therefore no sign that it's stable. In the other limit, if its carbon can also become graphite with no barrier, which may be too easy, the precursor alone first goes on depositing at 200 °C in rev-vdW-DF2. Only bare C atoms and chains become graphite, so any other fragments can jam the face, and delay that by over 100 K.", "rev-vdW-DF2": 473.0, "r²SCAN+rVV10": 473.0, "optB88-vdW": 473.0, "RPBE": 548.0}, {"member": "Ir(C2H4)2Cp", "note": "Perhaps lower in rev-vdW-DF2, r²SCAN+rVV10, optB88-vdW and RPBE. At 275 °C rev-vdW-DF2 favours solid C after Ir(C2H4)2Cp, by 1.11 eV an atom. The model keeps such atoms on top, for another dose to remove, so a real film may be less pure, or that solid. In the model all sites are alike, and each fragment and top has the best place that was found, so on this face every site can act as the step's edge, and the terraces have no paths of their own. As the precursor lands, a ligand already lets go of much of its hold on the metal, so its binding includes that, and its first barriers aren't those of the whole molecule. Whether a search finds such a form is partly chance, and can make similar precursors' binding differ by over 2 eV. The precursor's carbon has no sink in the model's main runs, so any that stays shuts the face, and limits the growth by assumption. A lack of deposition by the precursor alone, or a window's upper end, is therefore no sign that it's stable. In the other limit, if its carbon can also become graphite with no barrier, which may be too easy, the precursor alone first goes on depositing at 400 °C in rev-vdW-DF2. Only bare C atoms and chains become graphite, so any other fragments can jam the face, and delay that by over 100 K. At 225 °C in rev-vdW-DF2; 225 °C in r²SCAN+rVV10 the cycles don't settle, but swing, and their mean is given. Such swings need the model's uniform layer, and may not be real.", "rev-vdW-DF2": 323.0, "r²SCAN+rVV10": 323.0, "optB88-vdW": 323.0, "RPBE": 323.0}, {"member": "Ir(CH2CHCH2)(CO)3", "note": "None up to 923 K in rev-vdW-DF2 and optB88-vdW. Perhaps lower in r²SCAN+rVV10 and RPBE. With shared crowding, 323 K. The cycles already deposit from 323 K in rev-vdW-DF2 (solid C) and 323 K in optB88-vdW (solid C), and only the favouring of that solid keeps this from counting. How much of it would form wasn't calculated. In the model all sites are alike, and each fragment and top has the best place that was found, so on this face every site can act as the step's edge, and the terraces have no paths of their own. As the precursor lands, a ligand already lets go of much of its hold on the metal, so its binding includes that, and its first barriers aren't those of the whole molecule. Whether a search finds such a form is partly chance, and can make similar precursors' binding differ by over 2 eV. The precursor's carbon has no sink in the model's main runs, so any that stays shuts the face, and limits the growth by assumption. A lack of deposition by the precursor alone, or a window's upper end, is therefore no sign that it's stable. In the other limit, if its carbon can also become graphite with no barrier, which may be too easy, the precursor alone first goes on depositing at 50 °C in rev-vdW-DF2. Only bare C atoms and chains become graphite, so any other fragments can jam the face, and delay that by over 100 K.", "r²SCAN+rVV10": 323.0, "RPBE": 323.0}, {"member": "Ir(CH2CHCH2)3", "note": "Perhaps lower in RPBE. With shared crowding, none. The cycles already deposit from 323 K in rev-vdW-DF2 (solid C), 323 K in r²SCAN+rVV10 (solid C) and 323 K in optB88-vdW (solid C), and only the favouring of that solid keeps this from counting. How much of it would form wasn't calculated. At 300 °C rev-vdW-DF2 favours solid C after Ir(CH2CHCH2)3, by 1.25 eV an atom. The model keeps such atoms on top, for another dose to remove, so a real film may be less pure, or that solid. In the model all sites are alike, and each fragment and top has the best place that was found, so on this face every site can act as the step's edge, and the terraces have no paths of their own. As the precursor lands, a ligand already lets go of much of its hold on the metal, so its binding includes that, and its first barriers aren't those of the whole molecule. Whether a search finds such a form is partly chance, and can make similar precursors' binding differ by over 2 eV. The precursor's carbon has no sink in the model's main runs, so any that stays shuts the face, and limits the growth by assumption. A lack of deposition by the precursor alone, or a window's upper end, is therefore no sign that it's stable. In the other limit, if its carbon can also become graphite with no barrier, which may be too easy, the precursor alone first goes on depositing at 50 °C in rev-vdW-DF2. Only bare C atoms and chains become graphite, so any other fragments can jam the face, and delay that by over 100 K. Growth counts as self-limited at 300 °C in rev-vdW-DF2; 350 °C in r²SCAN+rVV10; 300 °C in optB88-vdW, though it's unlimited at a lower temperature. Only thresholds tell the two apart, so it may still rise in step with the dose.", "rev-vdW-DF2": 573.0, "optB88-vdW": 373.0, "RPBE": 323.0}, {"member": "Ir(CH2CHCHCH2)Cp", "note": "At 300 °C rev-vdW-DF2 favours solid C after Ir(CH2CHCHCH2)Cp, by 1.12 eV an atom. The model keeps such atoms on top, for another dose to remove, so a real film may be less pure, or that solid. In the model all sites are alike, and each fragment and top has the best place that was found, so on this face every site can act as the step's edge, and the terraces have no paths of their own. As the precursor lands, a ligand already lets go of much of its hold on the metal, so its binding includes that, and its first barriers aren't those of the whole molecule. Whether a search finds such a form is partly chance, and can make similar precursors' binding differ by over 2 eV. The precursor's carbon has no sink in the model's main runs, so any that stays shuts the face, and limits the growth by assumption. A lack of deposition by the precursor alone, or a window's upper end, is therefore no sign that it's stable. In the other limit, if its carbon can also become graphite with no barrier, which may be too easy, the precursor alone first goes on depositing at 375 °C in rev-vdW-DF2. Only bare C atoms and chains become graphite, so any other fragments can jam the face, and delay that by over 100 K. At 275 °C in rev-vdW-DF2; 275 °C in r²SCAN+rVV10 the cycles don't settle, but swing, and their mean is given. Such swings need the model's uniform layer, and may not be real.", "rev-vdW-DF2": 448.0, "r²SCAN+rVV10": 473.0, "optB88-vdW": 423.0, "RPBE": 398.0}, {"member": "Ir(EtCp)(chd)", "note": "Perhaps lower in r²SCAN+rVV10. With shared crowding, 348 K. The cycles already deposit from 323 K in rev-vdW-DF2 (solid C) and 323 K in optB88-vdW (solid C), and only the favouring of that solid keeps this from counting. How much of it would form wasn't calculated. At 250 °C rev-vdW-DF2 favours solid C after Ir(EtCp)(chd), by 0.80 eV an atom. The model keeps such atoms on top, for another dose to remove, so a real film may be less pure, or that solid. At 525 to 575 °C in rev-vdW-DF2 the deposit rises in step with the precursor's dose, though the precursor alone deposits almost nothing. That run has only the shared steps, and may crowd the precursor's own O, N or Si differently, so either result may be false. In the model all sites are alike, and each fragment and top has the best place that was found, so on this face every site can act as the step's edge, and the terraces have no paths of their own. As the precursor lands, a ligand already lets go of much of its hold on the metal, so its binding includes that, and its first barriers aren't those of the whole molecule. Whether a search finds such a form is partly chance, and can make similar precursors' binding differ by over 2 eV. The precursor's carbon has no sink in the model's main runs, so any that stays shuts the face, and limits the growth by assumption. A lack of deposition by the precursor alone, or a window's upper end, is therefore no sign that it's stable. In the other limit, if its carbon can also become graphite with no barrier, which may be too easy, the precursor alone first goes on depositing at 50 °C in rev-vdW-DF2. Only bare C atoms and chains become graphite, so any other fragments can jam the face, and delay that by over 100 K. Growth counts as self-limited at 75 to 500 °C in rev-vdW-DF2; 175 to 400 °C in optB88-vdW; 450 to 650 °C in RPBE, though it's unlimited at a lower temperature. Only thresholds tell the two apart, so it may still rise in step with the dose. ", "rev-vdW-DF2": 373.0, "r²SCAN+rVV10": 323.0, "optB88-vdW": 498.0, "RPBE": 398.0}, {"member": "Ir(EtCp)(cod)", "note": "With shared crowding, 898 K. How much of it would form wasn't calculated. At 375 °C rev-vdW-DF2 favours solid C after Ir(EtCp)(cod), by 0.72 eV an atom. The model keeps such atoms on top, for another dose to remove, so a real film may be less pure, or that solid. In the model all sites are alike, and each fragment and top has the best place that was found, so on this face every site can act as the step's edge, and the terraces have no paths of their own. As the precursor lands, a ligand already lets go of much of its hold on the metal, so its binding includes that, and its first barriers aren't those of the whole molecule. Whether a search finds such a form is partly chance, and can make similar precursors' binding differ by over 2 eV. The precursor's carbon has no sink in the model's main runs, so any that stays shuts the face, and limits the growth by assumption. A lack of deposition by the precursor alone, or a window's upper end, is therefore no sign that it's stable. In the other limit, if its carbon can also become graphite with no barrier, which may be too easy, the precursor alone first goes on depositing at 375 °C in rev-vdW-DF2. Only bare C atoms and chains become graphite, so any other fragments can jam the face, and delay that by over 100 K. At 350 °C in r²SCAN+rVV10; 350 °C in optB88-vdW the cycles don't settle, but swing, and their mean is given. Such swings need the model's uniform layer, and may not be real.", "rev-vdW-DF2": 598.0, "optB88-vdW": 648.0}, {"member": "Ir(MeCp)(chd)", "note": "The cycles already deposit from 348 K in rev-vdW-DF2 (solid C), 373 K in r²SCAN+rVV10 (solid C) and 348 K in optB88-vdW (solid C), and only the favouring of that solid keeps this from counting. How much of it would form wasn't calculated. At 375 °C rev-vdW-DF2 favours solid C after Ir(MeCp)(chd), by 0.79 eV an atom. The model keeps such atoms on top, for another dose to remove, so a real film may be less pure, or that solid. In the model all sites are alike, and each fragment and top has the best place that was found, so on this face every site can act as the step's edge, and the terraces have no paths of their own. As the precursor lands, a ligand already lets go of much of its hold on the metal, so its binding includes that, and its first barriers aren't those of the whole molecule. Whether a search finds such a form is partly chance, and can make similar precursors' binding differ by over 2 eV. The precursor's carbon has no sink in the model's main runs, so any that stays shuts the face, and limits the growth by assumption. A lack of deposition by the precursor alone, or a window's upper end, is therefore no sign that it's stable. In the other limit, if its carbon can also become graphite with no barrier, which may be too easy, the precursor alone first goes on depositing at 75 °C in rev-vdW-DF2. Only bare C atoms and chains become graphite, so any other fragments can jam the face, and delay that by over 100 K. Growth counts as self-limited at 200 to 400 and 475 to 650 °C in rev-vdW-DF2; 200, 300 to 400 and 525 to 650 °C in r²SCAN+rVV10; 275 and 550 to 650 °C in optB88-vdW, though it's unlimited at a lower temperature. Only thresholds tell the two apart, so it may still rise in step with the dose. At 350 °C in rev-vdW-DF2 the cycles don't settle, but swing, and their mean is given. Such swings need the model's uniform layer, and may not be real.", "r²SCAN+rVV10": 473.0, "RPBE": 398.0}, {"member": "Ir(MeCp)(cod)", "note": "With shared crowding, 798 K. How much of it would form wasn't calculated. At 400 °C rev-vdW-DF2 favours solid C after Ir(MeCp)(cod), by 1.10 eV an atom. The model keeps such atoms on top, for another dose to remove, so a real film may be less pure, or that solid. In the model all sites are alike, and each fragment and top has the best place that was found, so on this face every site can act as the step's edge, and the terraces have no paths of their own. As the precursor lands, a ligand already lets go of much of its hold on the metal, so its binding includes that, and its first barriers aren't those of the whole molecule. Whether a search finds such a form is partly chance, and can make similar precursors' binding differ by over 2 eV. The precursor's carbon has no sink in the model's main runs, so any that stays shuts the face, and limits the growth by assumption. A lack of deposition by the precursor alone, or a window's upper end, is therefore no sign that it's stable. In the other limit, if its carbon can also become graphite with no barrier, which may be too easy, the precursor alone first goes on depositing at 375 °C in rev-vdW-DF2. Only bare C atoms and chains become graphite, so any other fragments can jam the face, and delay that by over 100 K. At 350 to 375 °C in rev-vdW-DF2; 400 to 425 °C in r²SCAN+rVV10; 325 to 350 °C in optB88-vdW the cycles don't settle, but swing, and their mean is given. Such swings need the model's uniform layer, and may not be real.", "rev-vdW-DF2": 673.0, "r²SCAN+rVV10": 698.0, "optB88-vdW": 648.0, "RPBE": 523.0}, {"member": "Ir(acac)(CO)2", "note": "With shared crowding, 498 K. The cycles already deposit from 423 K in rev-vdW-DF2 (solid C), 448 K in r²SCAN+rVV10 (solid C) and 448 K in optB88-vdW (solid C), and only the favouring of that solid keeps this from counting. How much of it would form wasn't calculated. At 300 °C rev-vdW-DF2 favours solid C after Ir(acac)(CO)2, by 1.12 eV an atom. The model keeps such atoms on top, for another dose to remove, so a real film may be less pure, or that solid. In the model all sites are alike, and each fragment and top has the best place that was found, so on this face every site can act as the step's edge, and the terraces have no paths of their own. As the precursor lands, a ligand already lets go of much of its hold on the metal, so its binding includes that, and its first barriers aren't those of the whole molecule. Whether a search finds such a form is partly chance, and can make similar precursors' binding differ by over 2 eV. The precursor's carbon has no sink in the model's main runs, so any that stays shuts the face, and limits the growth by assumption. A lack of deposition by the precursor alone, or a window's upper end, is therefore no sign that it's stable. In the other limit, if its carbon can also become graphite with no barrier, which may be too easy, the precursor alone first goes on depositing at 200 °C in rev-vdW-DF2. Only bare C atoms and chains become graphite, so any other fragments can jam the face, and delay that by over 100 K.", "rev-vdW-DF2": 473.0, "r²SCAN+rVV10": 473.0, "optB88-vdW": 498.0, "RPBE": 373.0}, {"member": "Ir(acac)3", "note": "None up to 923 K in RPBE. At 325 °C rev-vdW-DF2 favours solid C after Ir(acac)3, by 0.65 eV an atom. The model keeps such atoms on top, for another dose to remove, so a real film may be less pure, or that solid. In the model all sites are alike, and each fragment and top has the best place that was found, so on this face every site can act as the step's edge, and the terraces have no paths of their own. The precursor's carbon has no sink in the model's main runs, so any that stays shuts the face, and limits the growth by assumption. A lack of deposition by the precursor alone, or a window's upper end, is therefore no sign that it's stable. In the other limit, if its carbon can also become graphite with no barrier, which may be too easy, the precursor alone first goes on depositing at 250 °C in rev-vdW-DF2. Only bare C atoms and chains become graphite, so any other fragments can jam the face, and delay that by over 100 K.", "rev-vdW-DF2": 498.0, "r²SCAN+rVV10": 523.0, "optB88-vdW": 498.0}, {"member": "Ir(cod)Cp", "note": "The cycles already deposit from 548 K in r²SCAN+rVV10 (solid C) and 673 K in optB88-vdW (solid C), and only the favouring of that solid keeps this from counting. How much of it would form wasn't calculated. At 350 °C rev-vdW-DF2 favours solid C after Ir(cod)Cp, by 1.31 eV an atom. The model keeps such atoms on top, for another dose to remove, so a real film may be less pure, or that solid. In the model all sites are alike, and each fragment and top has the best place that was found, so on this face every site can act as the step's edge, and the terraces have no paths of their own. As the precursor lands, a ligand already lets go of much of its hold on the metal, so its binding includes that, and its first barriers aren't those of the whole molecule. Whether a search finds such a form is partly chance, and can make similar precursors' binding differ by over 2 eV. The precursor's carbon has no sink in the model's main runs, so any that stays shuts the face, and limits the growth by assumption. A lack of deposition by the precursor alone, or a window's upper end, is therefore no sign that it's stable. In the other limit, if its carbon can also become graphite with no barrier, which may be too easy, the precursor alone first goes on depositing at 400 °C in rev-vdW-DF2. Only bare C atoms and chains become graphite, so any other fragments can jam the face, and delay that by over 100 K. At 300 to 325 °C in rev-vdW-DF2; 275 and 350 °C in r²SCAN+rVV10; 375 to 400 °C in optB88-vdW; 225 °C in RPBE the cycles don't settle, but swing, and their mean is given. Such swings need the model's uniform layer, and may not be real.", "rev-vdW-DF2": 573.0, "optB88-vdW": 748.0, "RPBE": 523.0}, {"member": "Ir(hfac)(CO)2", "note": "With shared crowding, 498 K. The cycles already deposit from 398 K in optB88-vdW (solid C) and 398 K in RPBE (solid C), and only the favouring of that solid keeps this from counting. How much of it would form wasn't calculated. At 275 °C rev-vdW-DF2 favours solid C after Ir(hfac)(CO)2, by 0.75 eV an atom. The model keeps such atoms on top, for another dose to remove, so a real film may be less pure, or that solid. In the model all sites are alike, and each fragment and top has the best place that was found, so on this face every site can act as the step's edge, and the terraces have no paths of their own. As the precursor lands, a ligand already lets go of much of its hold on the metal, so its binding includes that, and its first barriers aren't those of the whole molecule. Whether a search finds such a form is partly chance, and can make similar precursors' binding differ by over 2 eV. The precursor's carbon has no sink in the model's main runs, so any that stays shuts the face, and limits the growth by assumption. A lack of deposition by the precursor alone, or a window's upper end, is therefore no sign that it's stable. In the other limit, if its carbon can also become graphite with no barrier, which may be too easy, the precursor alone still stops up to 650 °C in rev-vdW-DF2. Other residues, or fragments that don't reach bare C, can still shut the face, so that is no sign of stability either. At 175 to 200 °C in rev-vdW-DF2; 150 °C in r²SCAN+rVV10; 175 to 225 °C in optB88-vdW; 125 °C in RPBE the cycles don't settle, but swing, and their mean is given. Such swings need the model's uniform layer, and may not be real.", "rev-vdW-DF2": 423.0, "r²SCAN+rVV10": 448.0, "optB88-vdW": 423.0, "RPBE": 423.0}, {"member": "IrCp(CO)2", "note": "Perhaps lower in optB88-vdW. At 250 °C rev-vdW-DF2 favours solid C after IrCp(CO)2, by 1.55 eV an atom. The model keeps such atoms on top, for another dose to remove, so a real film may be less pure, or that solid. In the model all sites are alike, and each fragment and top has the best place that was found, so on this face every site can act as the step's edge, and the terraces have no paths of their own. As the precursor lands, a ligand already lets go of much of its hold on the metal, so its binding includes that, and its first barriers aren't those of the whole molecule. Whether a search finds such a form is partly chance, and can make similar precursors' binding differ by over 2 eV. The precursor's carbon has no sink in the model's main runs, so any that stays shuts the face, and limits the growth by assumption. A lack of deposition by the precursor alone, or a window's upper end, is therefore no sign that it's stable. In the other limit, if its carbon can also become graphite with no barrier, which may be too easy, the precursor alone first goes on depositing at 425 °C in rev-vdW-DF2. Only bare C atoms and chains become graphite, so any other fragments can jam the face, and delay that by over 100 K. Growth counts as self-limited at 600 to 650 °C in rev-vdW-DF2; 650 °C in r²SCAN+rVV10; 600 to 650 °C in optB88-vdW, but may not be saturated, since at up to 100 K less the deposit rises steeply with a longer dose.", "rev-vdW-DF2": 348.0, "r²SCAN+rVV10": 373.0, "optB88-vdW": 323.0, "RPBE": 373.0}, {"member": "IrF6", "note": "None up to 923 K in RPBE. Perhaps lower in rev-vdW-DF2, r²SCAN+rVV10 and optB88-vdW. In the model all sites are alike, and each fragment and top has the best place that was found, so on this face every site can act as the step's edge, and the terraces have no paths of their own. IrF4 leaves as fast as its vapour pressure in the model allows at 50 to 75 °C in r²SCAN+rVV10; 50 °C in optB88-vdW. That rate is an upper bound, and the pressure can be several powers of ten off, so any etching, onset or end of growth there is unsure. ", "rev-vdW-DF2": 323.0, "r²SCAN+rVV10": 323.0, "optB88-vdW": 323.0}]}, {"quantity": "the lowest temperature at which the precursor by itself goes on depositing its metal, or a carbide, nitride, oxide or phosphide of it, in K", "methods_and_checks": ["Our own mean-field simulations of thermal ALD on one face of the film, every 25 °C from 50 to 650 °C, with rate constants from plane-wave DFT: rev-vdW-DF2's structures and vibrations, and each functional's single points. Doses are 10 Pa of the precursor for 2 s and 100 Pa of each co-reactant for 10 s. optB88-vdW is close kin to rev-vdW-DF2, and RPBE has no dispersion, which can give a molecule a false barrier to landing. The model has only the film's own surface and buries free carbon only where a quantity says so, so it can miss the decomposition that ends a real window. It assumes that by-products never return, so that an uphill cycle can run, that a dose of Si or B limits itself, and that just one layer of a compound film can react in a cycle, and mixes freely. It also assumes that H and a co-reactant's own species don't crowd the precursor's, though in DFT's layers they do. Many windows rest on that, so a note gives rev-vdW-DF2's value with shared crowding where it differs. Each cycle has its own list of steps, whose choice can change a carbon-bearing precursor's growth hundreds of times, and decide whether there is any. A full layer can jam, since a step's products need their whole size in it, which can give a false lack of growth. Growth can be very sensitive to those sizes: making one residue 7% smaller cut one cycle's a hundredfold, and giving fragments that differ only in H their own sizes, in place of one, moved some onsets by over 200 K, in several functionals alike. Growth counts as the film's where it's near its composition, the precursor doesn't go on depositing with its residues, and no one foreign solid stays favoured, with over one atom a nm² of its foreign elements on the face, through all the doses (in unlimited growth, the precursor's) of the last cycle, or of most of the last ones where they swing. One usually is after some dose, so a real film may be impure. Growth doesn't count as self-limited where a longer dose of the precursor, or of a co-reactant with Al or Zn, was found to raise the deposit steeply, to several layers. All four functionals put every checked deposition from a halide, a carbonyl or RuO4 too far uphill, by about half of its enthalpy's mean size, so a lack of growth, or etching, may be false even where they agree. This model missed our pass mark against published processes (70% of each outcome right, and temperatures within 50 K, better than guessing their median and 75% in order). So did an earlier version, whose cases guided its changes. It ran at its own doses, on flat faces, and is fitted to no case, but wasn't built blind to any. Growth counted, self-limited or not, at any temperature that the paper tried, unless one foreign solid stayed favoured. The figures are rev-vdW-DF2's. Its new cases are too few for a pass. Of 6 processes that grew the metal, it grew it in 3, but all of those are just old cases with one more dose. In 6 that grew an oxide or a nitride, it grew no metal, but nothing else either. For 7 precursors, its temperatures of decomposition were a mean 219 K from the published ones (42% of the absolute temperature; +162 K with its sign), or 120 K (23%; +40 K) if their carbon can become graphite, against 85 K for guessing their median. Many of the published ones are only upper bounds, and one is disputed. On the old cases, which are no test of the changes, it grew the metal in 19 of the 24 that did (RPBE in 4, and rev-vdW-DF2 in 2 if every adsorbate crowds every other), and wrongly in 3 of the 11 that didn't. It was off by 78 K (16%; +58 K) in 18 lowest reported temperatures of growth, against 47 K for guessing, and by 267 K (50%; +255 K) in 8 of decomposition, or 126 K (24%; +37 K) with graphite, against 86 K. Temperatures outside 50 to 650 °C count as those ends, and without graphite 9 of the 15 precursors didn't decompose below 650 °C. Most of the processes that grew the metal burn the ligands of Ru, Rh or Ir, and none confirms the model's growth from a chloride, or of a silicide or an aluminide. The model also missed our pass mark on published processes for Co, Cu, Ni, Pt, W and four nitrides, with no silicide or aluminide among them. They were listed beforehand, but the model was then changed after runs on closely related cycles, and a few weren't calculated. In rev-vdW-DF2 it grew the metal in 13 of 15 that did (7 if every adsorbate crowds every other, and 4 in RPBE), though two of those were only a Cu precursor's own decomposition. The count stayed at 13 until more of nitrogen's steps were added, which made it 14, but that came after these results had been seen, so the gain is no test. It grew the metal in just 2 of 12 more that had been set aside as poorer tests. It grew a conducting nitride in 2 of 10 that did, and only from 450 °C. Of 28 that gave an oxide, another nitride or nothing, it wrongly grew the conductor in 11 (4 with that crowding), and nothing in 14. With O₂ or O₃ as the only co-reactant, all 12 processes of Co, Cu, Ni and W really gave oxides, but it gave the metal in 7. It was off by a mean 122 K (23% of the absolute temperature; +89 K with its sign) in 11 lowest reported temperatures of growth, most of all on the nitrides, against 79 K for guessing their median. In 11 temperatures of decomposition, many only bounds and none on Cu or Ni, it was off by 264 K (51%; +264 K), or 135 K (26%; +84 K) with graphite, against 66 K. Those figures count as 650 °C the 2 that didn't grow below that, and the 7 that didn't decompose (1 with graphite)."], "members": [{"member": "Ir(C2H4)2(acac)", "note": "No temperature can be given in rev-vdW-DF2, r²SCAN+rVV10, optB88-vdW and RPBE. In the model all sites are alike, and each fragment and top has the best place that was found, so on this face every site can act as the step's edge, and the terraces have no paths of their own. The precursor's carbon has no sink in the model's main runs, so any that stays shuts the face, and limits the growth by assumption. A lack of deposition by the precursor alone, or a window's upper end, is therefore no sign that it's stable. In the other limit, if its carbon can also become graphite with no barrier, which may be too easy, the precursor alone first goes on depositing at 200 °C in rev-vdW-DF2. Only bare C atoms and chains become graphite, so any other fragments can jam the face, and delay that by over 100 K."}, {"member": "Ir(C2H4)2Cp", "note": "No temperature can be given in rev-vdW-DF2, r²SCAN+rVV10, optB88-vdW and RPBE. In the model all sites are alike, and each fragment and top has the best place that was found, so on this face every site can act as the step's edge, and the terraces have no paths of their own. As the precursor lands, a ligand already lets go of much of its hold on the metal, so its binding includes that, and its first barriers aren't those of the whole molecule. Whether a search finds such a form is partly chance, and can make similar precursors' binding differ by over 2 eV. The precursor's carbon has no sink in the model's main runs, so any that stays shuts the face, and limits the growth by assumption. A lack of deposition by the precursor alone, or a window's upper end, is therefore no sign that it's stable. In the other limit, if its carbon can also become graphite with no barrier, which may be too easy, the precursor alone first goes on depositing at 400 °C in rev-vdW-DF2. Only bare C atoms and chains become graphite, so any other fragments can jam the face, and delay that by over 100 K."}, {"member": "Ir(CH2CHCH2)(CO)3", "note": "Perhaps lower in rev-vdW-DF2 and optB88-vdW. With shared crowding, 348 K. In the model all sites are alike, and each fragment and top has the best place that was found, so on this face every site can act as the step's edge, and the terraces have no paths of their own. As the precursor lands, a ligand already lets go of much of its hold on the metal, so its binding includes that, and its first barriers aren't those of the whole molecule. Whether a search finds such a form is partly chance, and can make similar precursors' binding differ by over 2 eV. The precursor's carbon has no sink in the model's main runs, so any that stays shuts the face, and limits the growth by assumption. A lack of deposition by the precursor alone, or a window's upper end, is therefore no sign that it's stable. In the other limit, if its carbon can also become graphite with no barrier, which may be too easy, the precursor alone first goes on depositing at 50 °C in rev-vdW-DF2. Only bare C atoms and chains become graphite, so any other fragments can jam the face, and delay that by over 100 K.", "rev-vdW-DF2": 323.0, "r²SCAN+rVV10": 348.0, "optB88-vdW": 323.0, "RPBE": 498.0}, {"member": "Ir(CH2CHCH2)3", "note": "Perhaps lower in rev-vdW-DF2, r²SCAN+rVV10 and optB88-vdW. In the model all sites are alike, and each fragment and top has the best place that was found, so on this face every site can act as the step's edge, and the terraces have no paths of their own. As the precursor lands, a ligand already lets go of much of its hold on the metal, so its binding includes that, and its first barriers aren't those of the whole molecule. Whether a search finds such a form is partly chance, and can make similar precursors' binding differ by over 2 eV. The precursor's carbon has no sink in the model's main runs, so any that stays shuts the face, and limits the growth by assumption. A lack of deposition by the precursor alone, or a window's upper end, is therefore no sign that it's stable. In the other limit, if its carbon can also become graphite with no barrier, which may be too easy, the precursor alone first goes on depositing at 50 °C in rev-vdW-DF2. Only bare C atoms and chains become graphite, so any other fragments can jam the face, and delay that by over 100 K.", "rev-vdW-DF2": 323.0, "r²SCAN+rVV10": 323.0, "optB88-vdW": 323.0, "RPBE": 523.0}, {"member": "Ir(CH2CHCHCH2)Cp", "note": "No temperature can be given in r²SCAN+rVV10 and RPBE. With shared crowding, none. In the model all sites are alike, and each fragment and top has the best place that was found, so on this face every site can act as the step's edge, and the terraces have no paths of their own. As the precursor lands, a ligand already lets go of much of its hold on the metal, so its binding includes that, and its first barriers aren't those of the whole molecule. Whether a search finds such a form is partly chance, and can make similar precursors' binding differ by over 2 eV. The precursor's carbon has no sink in the model's main runs, so any that stays shuts the face, and limits the growth by assumption. A lack of deposition by the precursor alone, or a window's upper end, is therefore no sign that it's stable. In the other limit, if its carbon can also become graphite with no barrier, which may be too easy, the precursor alone first goes on depositing at 375 °C in rev-vdW-DF2. Only bare C atoms and chains become graphite, so any other fragments can jam the face, and delay that by over 100 K.", "rev-vdW-DF2": 898.0}, {"member": "Ir(EtCp)(chd)", "note": "No temperature can be given in r²SCAN+rVV10. Perhaps lower in rev-vdW-DF2 and optB88-vdW. At 525 to 575 °C in rev-vdW-DF2 the deposit rises in step with the precursor's dose, though the precursor alone deposits almost nothing. That run has only the shared steps, and may crowd the precursor's own O, N or Si differently, so either result may be false. In the model all sites are alike, and each fragment and top has the best place that was found, so on this face every site can act as the step's edge, and the terraces have no paths of their own. As the precursor lands, a ligand already lets go of much of its hold on the metal, so its binding includes that, and its first barriers aren't those of the whole molecule. Whether a search finds such a form is partly chance, and can make similar precursors' binding differ by over 2 eV. The precursor's carbon has no sink in the model's main runs, so any that stays shuts the face, and limits the growth by assumption. A lack of deposition by the precursor alone, or a window's upper end, is therefore no sign that it's stable. In the other limit, if its carbon can also become graphite with no barrier, which may be too easy, the precursor alone first goes on depositing at 50 °C in rev-vdW-DF2. Only bare C atoms and chains become graphite, so any other fragments can jam the face, and delay that by over 100 K.", "rev-vdW-DF2": 323.0, "optB88-vdW": 323.0, "RPBE": 398.0}, {"member": "Ir(EtCp)(cod)", "note": "No temperature can be given in rev-vdW-DF2, r²SCAN+rVV10, optB88-vdW and RPBE. In the model all sites are alike, and each fragment and top has the best place that was found, so on this face every site can act as the step's edge, and the terraces have no paths of their own. As the precursor lands, a ligand already lets go of much of its hold on the metal, so its binding includes that, and its first barriers aren't those of the whole molecule. Whether a search finds such a form is partly chance, and can make similar precursors' binding differ by over 2 eV. The precursor's carbon has no sink in the model's main runs, so any that stays shuts the face, and limits the growth by assumption. A lack of deposition by the precursor alone, or a window's upper end, is therefore no sign that it's stable. In the other limit, if its carbon can also become graphite with no barrier, which may be too easy, the precursor alone first goes on depositing at 375 °C in rev-vdW-DF2. Only bare C atoms and chains become graphite, so any other fragments can jam the face, and delay that by over 100 K."}, {"member": "Ir(MeCp)(chd)", "note": "No temperature can be given in RPBE. In the model all sites are alike, and each fragment and top has the best place that was found, so on this face every site can act as the step's edge, and the terraces have no paths of their own. As the precursor lands, a ligand already lets go of much of its hold on the metal, so its binding includes that, and its first barriers aren't those of the whole molecule. Whether a search finds such a form is partly chance, and can make similar precursors' binding differ by over 2 eV. The precursor's carbon has no sink in the model's main runs, so any that stays shuts the face, and limits the growth by assumption. A lack of deposition by the precursor alone, or a window's upper end, is therefore no sign that it's stable. In the other limit, if its carbon can also become graphite with no barrier, which may be too easy, the precursor alone first goes on depositing at 75 °C in rev-vdW-DF2. Only bare C atoms and chains become graphite, so any other fragments can jam the face, and delay that by over 100 K.", "rev-vdW-DF2": 348.0, "r²SCAN+rVV10": 373.0, "optB88-vdW": 348.0}, {"member": "Ir(MeCp)(cod)", "note": "No temperature can be given in rev-vdW-DF2, r²SCAN+rVV10, optB88-vdW and RPBE. In the model all sites are alike, and each fragment and top has the best place that was found, so on this face every site can act as the step's edge, and the terraces have no paths of their own. As the precursor lands, a ligand already lets go of much of its hold on the metal, so its binding includes that, and its first barriers aren't those of the whole molecule. Whether a search finds such a form is partly chance, and can make similar precursors' binding differ by over 2 eV. The precursor's carbon has no sink in the model's main runs, so any that stays shuts the face, and limits the growth by assumption. A lack of deposition by the precursor alone, or a window's upper end, is therefore no sign that it's stable. In the other limit, if its carbon can also become graphite with no barrier, which may be too easy, the precursor alone first goes on depositing at 375 °C in rev-vdW-DF2. Only bare C atoms and chains become graphite, so any other fragments can jam the face, and delay that by over 100 K."}, {"member": "Ir(acac)(CO)2", "note": "No temperature can be given in RPBE. With shared crowding, 648 K. In the model all sites are alike, and each fragment and top has the best place that was found, so on this face every site can act as the step's edge, and the terraces have no paths of their own. As the precursor lands, a ligand already lets go of much of its hold on the metal, so its binding includes that, and its first barriers aren't those of the whole molecule. Whether a search finds such a form is partly chance, and can make similar precursors' binding differ by over 2 eV. The precursor's carbon has no sink in the model's main runs, so any that stays shuts the face, and limits the growth by assumption. A lack of deposition by the precursor alone, or a window's upper end, is therefore no sign that it's stable. In the other limit, if its carbon can also become graphite with no barrier, which may be too easy, the precursor alone first goes on depositing at 200 °C in rev-vdW-DF2. Only bare C atoms and chains become graphite, so any other fragments can jam the face, and delay that by over 100 K.", "rev-vdW-DF2": 898.0, "optB88-vdW": 523.0}, {"member": "Ir(acac)3", "note": "No temperature can be given in rev-vdW-DF2, r²SCAN+rVV10, optB88-vdW and RPBE. In the model all sites are alike, and each fragment and top has the best place that was found, so on this face every site can act as the step's edge, and the terraces have no paths of their own. The precursor's carbon has no sink in the model's main runs, so any that stays shuts the face, and limits the growth by assumption. A lack of deposition by the precursor alone, or a window's upper end, is therefore no sign that it's stable. In the other limit, if its carbon can also become graphite with no barrier, which may be too easy, the precursor alone first goes on depositing at 250 °C in rev-vdW-DF2. Only bare C atoms and chains become graphite, so any other fragments can jam the face, and delay that by over 100 K."}, {"member": "Ir(cod)Cp", "note": "No temperature can be given in rev-vdW-DF2, r²SCAN+rVV10, optB88-vdW and RPBE. In the model all sites are alike, and each fragment and top has the best place that was found, so on this face every site can act as the step's edge, and the terraces have no paths of their own. As the precursor lands, a ligand already lets go of much of its hold on the metal, so its binding includes that, and its first barriers aren't those of the whole molecule. Whether a search finds such a form is partly chance, and can make similar precursors' binding differ by over 2 eV. The precursor's carbon has no sink in the model's main runs, so any that stays shuts the face, and limits the growth by assumption. A lack of deposition by the precursor alone, or a window's upper end, is therefore no sign that it's stable. In the other limit, if its carbon can also become graphite with no barrier, which may be too easy, the precursor alone first goes on depositing at 400 °C in rev-vdW-DF2. Only bare C atoms and chains become graphite, so any other fragments can jam the face, and delay that by over 100 K."}, {"member": "Ir(hfac)(CO)2", "note": "No temperature can be given in rev-vdW-DF2, r²SCAN+rVV10, optB88-vdW and RPBE. In the model all sites are alike, and each fragment and top has the best place that was found, so on this face every site can act as the step's edge, and the terraces have no paths of their own. As the precursor lands, a ligand already lets go of much of its hold on the metal, so its binding includes that, and its first barriers aren't those of the whole molecule. Whether a search finds such a form is partly chance, and can make similar precursors' binding differ by over 2 eV. The precursor's carbon has no sink in the model's main runs, so any that stays shuts the face, and limits the growth by assumption. A lack of deposition by the precursor alone, or a window's upper end, is therefore no sign that it's stable. In the other limit, if its carbon can also become graphite with no barrier, which may be too easy, the precursor alone still stops up to 650 °C in rev-vdW-DF2. Other residues, or fragments that don't reach bare C, can still shut the face, so that is no sign of stability either."}, {"member": "IrCp(CO)2", "note": "No temperature can be given in rev-vdW-DF2, r²SCAN+rVV10 and RPBE. In the model all sites are alike, and each fragment and top has the best place that was found, so on this face every site can act as the step's edge, and the terraces have no paths of their own. As the precursor lands, a ligand already lets go of much of its hold on the metal, so its binding includes that, and its first barriers aren't those of the whole molecule. Whether a search finds such a form is partly chance, and can make similar precursors' binding differ by over 2 eV. The precursor's carbon has no sink in the model's main runs, so any that stays shuts the face, and limits the growth by assumption. A lack of deposition by the precursor alone, or a window's upper end, is therefore no sign that it's stable. In the other limit, if its carbon can also become graphite with no barrier, which may be too easy, the precursor alone first goes on depositing at 425 °C in rev-vdW-DF2. Only bare C atoms and chains become graphite, so any other fragments can jam the face, and delay that by over 100 K.", "optB88-vdW": 773.0}, {"member": "IrF6", "note": "None up to 923 K in rev-vdW-DF2, r²SCAN+rVV10, optB88-vdW and RPBE. In the model all sites are alike, and each fragment and top has the best place that was found, so on this face every site can act as the step's edge, and the terraces have no paths of their own."}]}, {"quantity": "the lowest temperature at which one dose of the precursor by itself leaves a C atom a nm² in broken ligands, in K", "methods_and_checks": ["Our own mean-field simulations of thermal ALD on one face of the film, every 25 °C from 50 to 650 °C, with rate constants from plane-wave DFT: rev-vdW-DF2's structures and vibrations, and each functional's single points. Doses are 10 Pa of the precursor for 2 s and 100 Pa of each co-reactant for 10 s. optB88-vdW is close kin to rev-vdW-DF2, and RPBE has no dispersion, which can give a molecule a false barrier to landing. The model has only the film's own surface and buries free carbon only where a quantity says so, so it can miss the decomposition that ends a real window. It assumes that by-products never return, so that an uphill cycle can run, that a dose of Si or B limits itself, and that just one layer of a compound film can react in a cycle, and mixes freely. It also assumes that H and a co-reactant's own species don't crowd the precursor's, though in DFT's layers they do. Many windows rest on that, so a note gives rev-vdW-DF2's value with shared crowding where it differs. Each cycle has its own list of steps, whose choice can change a carbon-bearing precursor's growth hundreds of times, and decide whether there is any. A full layer can jam, since a step's products need their whole size in it, which can give a false lack of growth. Growth can be very sensitive to those sizes: making one residue 7% smaller cut one cycle's a hundredfold, and giving fragments that differ only in H their own sizes, in place of one, moved some onsets by over 200 K, in several functionals alike. Growth counts as the film's where it's near its composition, the precursor doesn't go on depositing with its residues, and no one foreign solid stays favoured, with over one atom a nm² of its foreign elements on the face, through all the doses (in unlimited growth, the precursor's) of the last cycle, or of most of the last ones where they swing. One usually is after some dose, so a real film may be impure. Growth doesn't count as self-limited where a longer dose of the precursor, or of a co-reactant with Al or Zn, was found to raise the deposit steeply, to several layers. All four functionals put every checked deposition from a halide, a carbonyl or RuO4 too far uphill, by about half of its enthalpy's mean size, so a lack of growth, or etching, may be false even where they agree. This model missed our pass mark against published processes (70% of each outcome right, and temperatures within 50 K, better than guessing their median and 75% in order). So did an earlier version, whose cases guided its changes. It ran at its own doses, on flat faces, and is fitted to no case, but wasn't built blind to any. Growth counted, self-limited or not, at any temperature that the paper tried, unless one foreign solid stayed favoured. The figures are rev-vdW-DF2's. Its new cases are too few for a pass. Of 6 processes that grew the metal, it grew it in 3, but all of those are just old cases with one more dose. In 6 that grew an oxide or a nitride, it grew no metal, but nothing else either. For 7 precursors, its temperatures of decomposition were a mean 219 K from the published ones (42% of the absolute temperature; +162 K with its sign), or 120 K (23%; +40 K) if their carbon can become graphite, against 85 K for guessing their median. Many of the published ones are only upper bounds, and one is disputed. On the old cases, which are no test of the changes, it grew the metal in 19 of the 24 that did (RPBE in 4, and rev-vdW-DF2 in 2 if every adsorbate crowds every other), and wrongly in 3 of the 11 that didn't. It was off by 78 K (16%; +58 K) in 18 lowest reported temperatures of growth, against 47 K for guessing, and by 267 K (50%; +255 K) in 8 of decomposition, or 126 K (24%; +37 K) with graphite, against 86 K. Temperatures outside 50 to 650 °C count as those ends, and without graphite 9 of the 15 precursors didn't decompose below 650 °C. Most of the processes that grew the metal burn the ligands of Ru, Rh or Ir, and none confirms the model's growth from a chloride, or of a silicide or an aluminide. The model also missed our pass mark on published processes for Co, Cu, Ni, Pt, W and four nitrides, with no silicide or aluminide among them. They were listed beforehand, but the model was then changed after runs on closely related cycles, and a few weren't calculated. In rev-vdW-DF2 it grew the metal in 13 of 15 that did (7 if every adsorbate crowds every other, and 4 in RPBE), though two of those were only a Cu precursor's own decomposition. The count stayed at 13 until more of nitrogen's steps were added, which made it 14, but that came after these results had been seen, so the gain is no test. It grew the metal in just 2 of 12 more that had been set aside as poorer tests. It grew a conducting nitride in 2 of 10 that did, and only from 450 °C. Of 28 that gave an oxide, another nitride or nothing, it wrongly grew the conductor in 11 (4 with that crowding), and nothing in 14. With O₂ or O₃ as the only co-reactant, all 12 processes of Co, Cu, Ni and W really gave oxides, but it gave the metal in 7. It was off by a mean 122 K (23% of the absolute temperature; +89 K with its sign) in 11 lowest reported temperatures of growth, most of all on the nitrides, against 79 K for guessing their median. In 11 temperatures of decomposition, many only bounds and none on Cu or Ni, it was off by 264 K (51%; +264 K), or 135 K (26%; +84 K) with graphite, against 66 K. Those figures count as 650 °C the 2 that didn't grow below that, and the 7 that didn't decompose (1 with graphite)."], "members": [{"member": "Ir(C2H4)2(acac)", "note": "Perhaps lower in rev-vdW-DF2, r²SCAN+rVV10, optB88-vdW and RPBE. In the model all sites are alike, and each fragment and top has the best place that was found, so on this face every site can act as the step's edge, and the terraces have no paths of their own. The precursor's carbon has no sink in the model's main runs, so any that stays shuts the face, and limits the growth by assumption. A lack of deposition by the precursor alone, or a window's upper end, is therefore no sign that it's stable. In the other limit, if its carbon can also become graphite with no barrier, which may be too easy, the precursor alone first goes on depositing at 200 °C in rev-vdW-DF2. Only bare C atoms and chains become graphite, so any other fragments can jam the face, and delay that by over 100 K.", "rev-vdW-DF2": 323.0, "r²SCAN+rVV10": 323.0, "optB88-vdW": 323.0, "RPBE": 323.0}, {"member": "Ir(C2H4)2Cp", "note": "Perhaps lower in rev-vdW-DF2, r²SCAN+rVV10, optB88-vdW and RPBE. In the model all sites are alike, and each fragment and top has the best place that was found, so on this face every site can act as the step's edge, and the terraces have no paths of their own. As the precursor lands, a ligand already lets go of much of its hold on the metal, so its binding includes that, and its first barriers aren't those of the whole molecule. Whether a search finds such a form is partly chance, and can make similar precursors' binding differ by over 2 eV. The precursor's carbon has no sink in the model's main runs, so any that stays shuts the face, and limits the growth by assumption. A lack of deposition by the precursor alone, or a window's upper end, is therefore no sign that it's stable. In the other limit, if its carbon can also become graphite with no barrier, which may be too easy, the precursor alone first goes on depositing at 400 °C in rev-vdW-DF2. Only bare C atoms and chains become graphite, so any other fragments can jam the face, and delay that by over 100 K.", "rev-vdW-DF2": 323.0, "r²SCAN+rVV10": 323.0, "optB88-vdW": 323.0, "RPBE": 323.0}, {"member": "Ir(CH2CHCH2)(CO)3", "note": "Perhaps lower in RPBE. With shared crowding, 323 K. In the model all sites are alike, and each fragment and top has the best place that was found, so on this face every site can act as the step's edge, and the terraces have no paths of their own. As the precursor lands, a ligand already lets go of much of its hold on the metal, so its binding includes that, and its first barriers aren't those of the whole molecule. Whether a search finds such a form is partly chance, and can make similar precursors' binding differ by over 2 eV. The precursor's carbon has no sink in the model's main runs, so any that stays shuts the face, and limits the growth by assumption. A lack of deposition by the precursor alone, or a window's upper end, is therefore no sign that it's stable. In the other limit, if its carbon can also become graphite with no barrier, which may be too easy, the precursor alone first goes on depositing at 50 °C in rev-vdW-DF2. Only bare C atoms and chains become graphite, so any other fragments can jam the face, and delay that by over 100 K.", "rev-vdW-DF2": 373.0, "r²SCAN+rVV10": 348.0, "optB88-vdW": 398.0, "RPBE": 323.0}, {"member": "Ir(CH2CHCH2)3", "note": "Perhaps lower in rev-vdW-DF2, r²SCAN+rVV10, optB88-vdW and RPBE. In the model all sites are alike, and each fragment and top has the best place that was found, so on this face every site can act as the step's edge, and the terraces have no paths of their own. As the precursor lands, a ligand already lets go of much of its hold on the metal, so its binding includes that, and its first barriers aren't those of the whole molecule. Whether a search finds such a form is partly chance, and can make similar precursors' binding differ by over 2 eV. The precursor's carbon has no sink in the model's main runs, so any that stays shuts the face, and limits the growth by assumption. A lack of deposition by the precursor alone, or a window's upper end, is therefore no sign that it's stable. In the other limit, if its carbon can also become graphite with no barrier, which may be too easy, the precursor alone first goes on depositing at 50 °C in rev-vdW-DF2. Only bare C atoms and chains become graphite, so any other fragments can jam the face, and delay that by over 100 K.", "rev-vdW-DF2": 323.0, "r²SCAN+rVV10": 323.0, "optB88-vdW": 323.0, "RPBE": 323.0}, {"member": "Ir(CH2CHCHCH2)Cp", "note": "Perhaps lower in rev-vdW-DF2, r²SCAN+rVV10, optB88-vdW and RPBE. In the model all sites are alike, and each fragment and top has the best place that was found, so on this face every site can act as the step's edge, and the terraces have no paths of their own. As the precursor lands, a ligand already lets go of much of its hold on the metal, so its binding includes that, and its first barriers aren't those of the whole molecule. Whether a search finds such a form is partly chance, and can make similar precursors' binding differ by over 2 eV. The precursor's carbon has no sink in the model's main runs, so any that stays shuts the face, and limits the growth by assumption. A lack of deposition by the precursor alone, or a window's upper end, is therefore no sign that it's stable. In the other limit, if its carbon can also become graphite with no barrier, which may be too easy, the precursor alone first goes on depositing at 375 °C in rev-vdW-DF2. Only bare C atoms and chains become graphite, so any other fragments can jam the face, and delay that by over 100 K.", "rev-vdW-DF2": 323.0, "r²SCAN+rVV10": 323.0, "optB88-vdW": 323.0, "RPBE": 323.0}, {"member": "Ir(EtCp)(chd)", "note": "Perhaps lower in rev-vdW-DF2, r²SCAN+rVV10, optB88-vdW and RPBE. At 525 to 575 °C in rev-vdW-DF2 the deposit rises in step with the precursor's dose, though the precursor alone deposits almost nothing. That run has only the shared steps, and may crowd the precursor's own O, N or Si differently, so either result may be false. In the model all sites are alike, and each fragment and top has the best place that was found, so on this face every site can act as the step's edge, and the terraces have no paths of their own. As the precursor lands, a ligand already lets go of much of its hold on the metal, so its binding includes that, and its first barriers aren't those of the whole molecule. Whether a search finds such a form is partly chance, and can make similar precursors' binding differ by over 2 eV. The precursor's carbon has no sink in the model's main runs, so any that stays shuts the face, and limits the growth by assumption. A lack of deposition by the precursor alone, or a window's upper end, is therefore no sign that it's stable. In the other limit, if its carbon can also become graphite with no barrier, which may be too easy, the precursor alone first goes on depositing at 50 °C in rev-vdW-DF2. Only bare C atoms and chains become graphite, so any other fragments can jam the face, and delay that by over 100 K.", "rev-vdW-DF2": 323.0, "r²SCAN+rVV10": 323.0, "optB88-vdW": 323.0, "RPBE": 323.0}, {"member": "Ir(EtCp)(cod)", "note": "Perhaps lower in rev-vdW-DF2, r²SCAN+rVV10, optB88-vdW and RPBE. In the model all sites are alike, and each fragment and top has the best place that was found, so on this face every site can act as the step's edge, and the terraces have no paths of their own. As the precursor lands, a ligand already lets go of much of its hold on the metal, so its binding includes that, and its first barriers aren't those of the whole molecule. Whether a search finds such a form is partly chance, and can make similar precursors' binding differ by over 2 eV. The precursor's carbon has no sink in the model's main runs, so any that stays shuts the face, and limits the growth by assumption. A lack of deposition by the precursor alone, or a window's upper end, is therefore no sign that it's stable. In the other limit, if its carbon can also become graphite with no barrier, which may be too easy, the precursor alone first goes on depositing at 375 °C in rev-vdW-DF2. Only bare C atoms and chains become graphite, so any other fragments can jam the face, and delay that by over 100 K.", "rev-vdW-DF2": 323.0, "r²SCAN+rVV10": 323.0, "optB88-vdW": 323.0, "RPBE": 323.0}, {"member": "Ir(MeCp)(chd)", "note": "Perhaps lower in rev-vdW-DF2, r²SCAN+rVV10, optB88-vdW and RPBE. In the model all sites are alike, and each fragment and top has the best place that was found, so on this face every site can act as the step's edge, and the terraces have no paths of their own. As the precursor lands, a ligand already lets go of much of its hold on the metal, so its binding includes that, and its first barriers aren't those of the whole molecule. Whether a search finds such a form is partly chance, and can make similar precursors' binding differ by over 2 eV. The precursor's carbon has no sink in the model's main runs, so any that stays shuts the face, and limits the growth by assumption. A lack of deposition by the precursor alone, or a window's upper end, is therefore no sign that it's stable. In the other limit, if its carbon can also become graphite with no barrier, which may be too easy, the precursor alone first goes on depositing at 75 °C in rev-vdW-DF2. Only bare C atoms and chains become graphite, so any other fragments can jam the face, and delay that by over 100 K.", "rev-vdW-DF2": 323.0, "r²SCAN+rVV10": 323.0, "optB88-vdW": 323.0, "RPBE": 323.0}, {"member": "Ir(MeCp)(cod)", "note": "Perhaps lower in rev-vdW-DF2, r²SCAN+rVV10, optB88-vdW and RPBE. In the model all sites are alike, and each fragment and top has the best place that was found, so on this face every site can act as the step's edge, and the terraces have no paths of their own. As the precursor lands, a ligand already lets go of much of its hold on the metal, so its binding includes that, and its first barriers aren't those of the whole molecule. Whether a search finds such a form is partly chance, and can make similar precursors' binding differ by over 2 eV. The precursor's carbon has no sink in the model's main runs, so any that stays shuts the face, and limits the growth by assumption. A lack of deposition by the precursor alone, or a window's upper end, is therefore no sign that it's stable. In the other limit, if its carbon can also become graphite with no barrier, which may be too easy, the precursor alone first goes on depositing at 375 °C in rev-vdW-DF2. Only bare C atoms and chains become graphite, so any other fragments can jam the face, and delay that by over 100 K.", "rev-vdW-DF2": 323.0, "r²SCAN+rVV10": 323.0, "optB88-vdW": 323.0, "RPBE": 323.0}, {"member": "Ir(acac)(CO)2", "note": "Perhaps lower in rev-vdW-DF2, r²SCAN+rVV10, optB88-vdW and RPBE. In the model all sites are alike, and each fragment and top has the best place that was found, so on this face every site can act as the step's edge, and the terraces have no paths of their own. As the precursor lands, a ligand already lets go of much of its hold on the metal, so its binding includes that, and its first barriers aren't those of the whole molecule. Whether a search finds such a form is partly chance, and can make similar precursors' binding differ by over 2 eV. The precursor's carbon has no sink in the model's main runs, so any that stays shuts the face, and limits the growth by assumption. A lack of deposition by the precursor alone, or a window's upper end, is therefore no sign that it's stable. In the other limit, if its carbon can also become graphite with no barrier, which may be too easy, the precursor alone first goes on depositing at 200 °C in rev-vdW-DF2. Only bare C atoms and chains become graphite, so any other fragments can jam the face, and delay that by over 100 K.", "rev-vdW-DF2": 323.0, "r²SCAN+rVV10": 323.0, "optB88-vdW": 323.0, "RPBE": 323.0}, {"member": "Ir(acac)3", "note": "None up to 923 K in RPBE. Perhaps lower in rev-vdW-DF2, r²SCAN+rVV10 and optB88-vdW. In the model all sites are alike, and each fragment and top has the best place that was found, so on this face every site can act as the step's edge, and the terraces have no paths of their own. The precursor's carbon has no sink in the model's main runs, so any that stays shuts the face, and limits the growth by assumption. A lack of deposition by the precursor alone, or a window's upper end, is therefore no sign that it's stable. In the other limit, if its carbon can also become graphite with no barrier, which may be too easy, the precursor alone first goes on depositing at 250 °C in rev-vdW-DF2. Only bare C atoms and chains become graphite, so any other fragments can jam the face, and delay that by over 100 K.", "rev-vdW-DF2": 323.0, "r²SCAN+rVV10": 323.0, "optB88-vdW": 323.0}, {"member": "Ir(cod)Cp", "note": "Perhaps lower in rev-vdW-DF2, r²SCAN+rVV10, optB88-vdW and RPBE. In the model all sites are alike, and each fragment and top has the best place that was found, so on this face every site can act as the step's edge, and the terraces have no paths of their own. As the precursor lands, a ligand already lets go of much of its hold on the metal, so its binding includes that, and its first barriers aren't those of the whole molecule. Whether a search finds such a form is partly chance, and can make similar precursors' binding differ by over 2 eV. The precursor's carbon has no sink in the model's main runs, so any that stays shuts the face, and limits the growth by assumption. A lack of deposition by the precursor alone, or a window's upper end, is therefore no sign that it's stable. In the other limit, if its carbon can also become graphite with no barrier, which may be too easy, the precursor alone first goes on depositing at 400 °C in rev-vdW-DF2. Only bare C atoms and chains become graphite, so any other fragments can jam the face, and delay that by over 100 K.", "rev-vdW-DF2": 323.0, "r²SCAN+rVV10": 323.0, "optB88-vdW": 323.0, "RPBE": 323.0}, {"member": "Ir(hfac)(CO)2", "note": "Perhaps lower in rev-vdW-DF2, r²SCAN+rVV10, optB88-vdW and RPBE. In the model all sites are alike, and each fragment and top has the best place that was found, so on this face every site can act as the step's edge, and the terraces have no paths of their own. As the precursor lands, a ligand already lets go of much of its hold on the metal, so its binding includes that, and its first barriers aren't those of the whole molecule. Whether a search finds such a form is partly chance, and can make similar precursors' binding differ by over 2 eV. The precursor's carbon has no sink in the model's main runs, so any that stays shuts the face, and limits the growth by assumption. A lack of deposition by the precursor alone, or a window's upper end, is therefore no sign that it's stable. In the other limit, if its carbon can also become graphite with no barrier, which may be too easy, the precursor alone still stops up to 650 °C in rev-vdW-DF2. Other residues, or fragments that don't reach bare C, can still shut the face, so that is no sign of stability either.", "rev-vdW-DF2": 323.0, "r²SCAN+rVV10": 323.0, "optB88-vdW": 323.0, "RPBE": 323.0}, {"member": "IrCp(CO)2", "note": "Perhaps lower in rev-vdW-DF2, r²SCAN+rVV10, optB88-vdW and RPBE. In the model all sites are alike, and each fragment and top has the best place that was found, so on this face every site can act as the step's edge, and the terraces have no paths of their own. As the precursor lands, a ligand already lets go of much of its hold on the metal, so its binding includes that, and its first barriers aren't those of the whole molecule. Whether a search finds such a form is partly chance, and can make similar precursors' binding differ by over 2 eV. The precursor's carbon has no sink in the model's main runs, so any that stays shuts the face, and limits the growth by assumption. A lack of deposition by the precursor alone, or a window's upper end, is therefore no sign that it's stable. In the other limit, if its carbon can also become graphite with no barrier, which may be too easy, the precursor alone first goes on depositing at 425 °C in rev-vdW-DF2. Only bare C atoms and chains become graphite, so any other fragments can jam the face, and delay that by over 100 K.", "rev-vdW-DF2": 323.0, "r²SCAN+rVV10": 323.0, "optB88-vdW": 323.0, "RPBE": 323.0}], "agreement": {"margin": 25.0, "all methods but RPBE": {"on_each_member's_sign": {"agree": 14, "disagree": 0}, "on_each_pair's_order": {"agree": 0, "disagree": 0, "too_close_to_tell": 91}}, "all methods": {"on_each_member's_sign": {"agree": 14, "disagree": 0}, "on_each_pair's_order": {"agree": 0, "disagree": 0, "too_close_to_tell": 91}}, "r²SCAN+rVV10 against rev-vdW-DF2": {"on_each_member's_sign": {"agree": 14, "disagree": 0}, "on_each_pair's_order": {"agree": 0, "disagree": 0, "too_close_to_tell": 91}, "mean_difference": -1.79, "mean_absolute_difference_as_percent_of_the_mean_size": 0.5, "mean_absolute_difference_in_changes_between_members_as_percent_of_their_mean_size": null}, "optB88-vdW against rev-vdW-DF2": {"on_each_member's_sign": {"agree": 14, "disagree": 0}, "on_each_pair's_order": {"agree": 13, "disagree": 0, "too_close_to_tell": 78}, "mean_difference": 1.79, "mean_absolute_difference_as_percent_of_the_mean_size": 0.5, "mean_absolute_difference_in_changes_between_members_as_percent_of_their_mean_size": null}, "RPBE against rev-vdW-DF2": {"on_each_member's_sign": {"agree": 13, "disagree": 0}, "on_each_pair's_order": {"agree": 0, "disagree": 0, "too_close_to_tell": 78}, "mean_difference": -3.85, "mean_absolute_difference_as_percent_of_the_mean_size": 1.2, "mean_absolute_difference_in_changes_between_members_as_percent_of_their_mean_size": null}}}, {"quantity": "the lowest temperature at which the precursor by itself goes on depositing if its carbon can also become graphite with no barrier, in K", "methods_and_checks": ["Our own mean-field simulations of thermal ALD on one face of the film, every 25 °C from 50 to 650 °C, with rate constants from plane-wave DFT: rev-vdW-DF2's structures and vibrations, and each functional's single points. Doses are 10 Pa of the precursor for 2 s and 100 Pa of each co-reactant for 10 s. optB88-vdW is close kin to rev-vdW-DF2, and RPBE has no dispersion, which can give a molecule a false barrier to landing. The model has only the film's own surface and buries free carbon only where a quantity says so, so it can miss the decomposition that ends a real window. It assumes that by-products never return, so that an uphill cycle can run, that a dose of Si or B limits itself, and that just one layer of a compound film can react in a cycle, and mixes freely. It also assumes that H and a co-reactant's own species don't crowd the precursor's, though in DFT's layers they do. Many windows rest on that, so a note gives rev-vdW-DF2's value with shared crowding where it differs. Each cycle has its own list of steps, whose choice can change a carbon-bearing precursor's growth hundreds of times, and decide whether there is any. A full layer can jam, since a step's products need their whole size in it, which can give a false lack of growth. Growth can be very sensitive to those sizes: making one residue 7% smaller cut one cycle's a hundredfold, and giving fragments that differ only in H their own sizes, in place of one, moved some onsets by over 200 K, in several functionals alike. Growth counts as the film's where it's near its composition, the precursor doesn't go on depositing with its residues, and no one foreign solid stays favoured, with over one atom a nm² of its foreign elements on the face, through all the doses (in unlimited growth, the precursor's) of the last cycle, or of most of the last ones where they swing. One usually is after some dose, so a real film may be impure. Growth doesn't count as self-limited where a longer dose of the precursor, or of a co-reactant with Al or Zn, was found to raise the deposit steeply, to several layers. All four functionals put every checked deposition from a halide, a carbonyl or RuO4 too far uphill, by about half of its enthalpy's mean size, so a lack of growth, or etching, may be false even where they agree. This model missed our pass mark against published processes (70% of each outcome right, and temperatures within 50 K, better than guessing their median and 75% in order). So did an earlier version, whose cases guided its changes. It ran at its own doses, on flat faces, and is fitted to no case, but wasn't built blind to any. Growth counted, self-limited or not, at any temperature that the paper tried, unless one foreign solid stayed favoured. The figures are rev-vdW-DF2's. Its new cases are too few for a pass. Of 6 processes that grew the metal, it grew it in 3, but all of those are just old cases with one more dose. In 6 that grew an oxide or a nitride, it grew no metal, but nothing else either. For 7 precursors, its temperatures of decomposition were a mean 219 K from the published ones (42% of the absolute temperature; +162 K with its sign), or 120 K (23%; +40 K) if their carbon can become graphite, against 85 K for guessing their median. Many of the published ones are only upper bounds, and one is disputed. On the old cases, which are no test of the changes, it grew the metal in 19 of the 24 that did (RPBE in 4, and rev-vdW-DF2 in 2 if every adsorbate crowds every other), and wrongly in 3 of the 11 that didn't. It was off by 78 K (16%; +58 K) in 18 lowest reported temperatures of growth, against 47 K for guessing, and by 267 K (50%; +255 K) in 8 of decomposition, or 126 K (24%; +37 K) with graphite, against 86 K. Temperatures outside 50 to 650 °C count as those ends, and without graphite 9 of the 15 precursors didn't decompose below 650 °C. Most of the processes that grew the metal burn the ligands of Ru, Rh or Ir, and none confirms the model's growth from a chloride, or of a silicide or an aluminide. The model also missed our pass mark on published processes for Co, Cu, Ni, Pt, W and four nitrides, with no silicide or aluminide among them. They were listed beforehand, but the model was then changed after runs on closely related cycles, and a few weren't calculated. In rev-vdW-DF2 it grew the metal in 13 of 15 that did (7 if every adsorbate crowds every other, and 4 in RPBE), though two of those were only a Cu precursor's own decomposition. The count stayed at 13 until more of nitrogen's steps were added, which made it 14, but that came after these results had been seen, so the gain is no test. It grew the metal in just 2 of 12 more that had been set aside as poorer tests. It grew a conducting nitride in 2 of 10 that did, and only from 450 °C. Of 28 that gave an oxide, another nitride or nothing, it wrongly grew the conductor in 11 (4 with that crowding), and nothing in 14. With O₂ or O₃ as the only co-reactant, all 12 processes of Co, Cu, Ni and W really gave oxides, but it gave the metal in 7. It was off by a mean 122 K (23% of the absolute temperature; +89 K with its sign) in 11 lowest reported temperatures of growth, most of all on the nitrides, against 79 K for guessing their median. In 11 temperatures of decomposition, many only bounds and none on Cu or Ni, it was off by 264 K (51%; +264 K), or 135 K (26%; +84 K) with graphite, against 66 K. Those figures count as 650 °C the 2 that didn't grow below that, and the 7 that didn't decompose (1 with graphite)."], "members": [{"member": "Ir(C2H4)2(acac)", "note": "In the model all sites are alike, and each fragment and top has the best place that was found, so on this face every site can act as the step's edge, and the terraces have no paths of their own. The precursor's carbon has no sink in the model's main runs, so any that stays shuts the face, and limits the growth by assumption. A lack of deposition by the precursor alone, or a window's upper end, is therefore no sign that it's stable. In the other limit, if its carbon can also become graphite with no barrier, which may be too easy, the precursor alone first goes on depositing at 200 °C in rev-vdW-DF2. Only bare C atoms and chains become graphite, so any other fragments can jam the face, and delay that by over 100 K.", "rev-vdW-DF2": 473.0, "r²SCAN+rVV10": 498.0, "optB88-vdW": 498.0, "RPBE": 573.0}, {"member": "Ir(C2H4)2Cp", "note": "Perhaps lower in r²SCAN+rVV10. In the model all sites are alike, and each fragment and top has the best place that was found, so on this face every site can act as the step's edge, and the terraces have no paths of their own. As the precursor lands, a ligand already lets go of much of its hold on the metal, so its binding includes that, and its first barriers aren't those of the whole molecule. Whether a search finds such a form is partly chance, and can make similar precursors' binding differ by over 2 eV. The precursor's carbon has no sink in the model's main runs, so any that stays shuts the face, and limits the growth by assumption. A lack of deposition by the precursor alone, or a window's upper end, is therefore no sign that it's stable. In the other limit, if its carbon can also become graphite with no barrier, which may be too easy, the precursor alone first goes on depositing at 400 °C in rev-vdW-DF2. Only bare C atoms and chains become graphite, so any other fragments can jam the face, and delay that by over 100 K.", "rev-vdW-DF2": 673.0, "r²SCAN+rVV10": 323.0, "optB88-vdW": 673.0}, {"member": "Ir(CH2CHCH2)(CO)3", "note": "Perhaps lower in rev-vdW-DF2 and optB88-vdW. With shared crowding, 348 K. In the model all sites are alike, and each fragment and top has the best place that was found, so on this face every site can act as the step's edge, and the terraces have no paths of their own. As the precursor lands, a ligand already lets go of much of its hold on the metal, so its binding includes that, and its first barriers aren't those of the whole molecule. Whether a search finds such a form is partly chance, and can make similar precursors' binding differ by over 2 eV. The precursor's carbon has no sink in the model's main runs, so any that stays shuts the face, and limits the growth by assumption. A lack of deposition by the precursor alone, or a window's upper end, is therefore no sign that it's stable. In the other limit, if its carbon can also become graphite with no barrier, which may be too easy, the precursor alone first goes on depositing at 50 °C in rev-vdW-DF2. Only bare C atoms and chains become graphite, so any other fragments can jam the face, and delay that by over 100 K.", "rev-vdW-DF2": 323.0, "r²SCAN+rVV10": 348.0, "optB88-vdW": 323.0, "RPBE": 498.0}, {"member": "Ir(CH2CHCH2)3", "note": "Perhaps lower in rev-vdW-DF2, r²SCAN+rVV10 and optB88-vdW. In the model all sites are alike, and each fragment and top has the best place that was found, so on this face every site can act as the step's edge, and the terraces have no paths of their own. As the precursor lands, a ligand already lets go of much of its hold on the metal, so its binding includes that, and its first barriers aren't those of the whole molecule. Whether a search finds such a form is partly chance, and can make similar precursors' binding differ by over 2 eV. The precursor's carbon has no sink in the model's main runs, so any that stays shuts the face, and limits the growth by assumption. A lack of deposition by the precursor alone, or a window's upper end, is therefore no sign that it's stable. In the other limit, if its carbon can also become graphite with no barrier, which may be too easy, the precursor alone first goes on depositing at 50 °C in rev-vdW-DF2. Only bare C atoms and chains become graphite, so any other fragments can jam the face, and delay that by over 100 K.", "rev-vdW-DF2": 323.0, "r²SCAN+rVV10": 323.0, "optB88-vdW": 323.0, "RPBE": 523.0}, {"member": "Ir(CH2CHCHCH2)Cp", "note": "In the model all sites are alike, and each fragment and top has the best place that was found, so on this face every site can act as the step's edge, and the terraces have no paths of their own. As the precursor lands, a ligand already lets go of much of its hold on the metal, so its binding includes that, and its first barriers aren't those of the whole molecule. Whether a search finds such a form is partly chance, and can make similar precursors' binding differ by over 2 eV. The precursor's carbon has no sink in the model's main runs, so any that stays shuts the face, and limits the growth by assumption. A lack of deposition by the precursor alone, or a window's upper end, is therefore no sign that it's stable. In the other limit, if its carbon can also become graphite with no barrier, which may be too easy, the precursor alone first goes on depositing at 375 °C in rev-vdW-DF2. Only bare C atoms and chains become graphite, so any other fragments can jam the face, and delay that by over 100 K.", "rev-vdW-DF2": 648.0, "r²SCAN+rVV10": 673.0, "RPBE": 548.0}, {"member": "Ir(EtCp)(chd)", "note": "Perhaps lower in rev-vdW-DF2 and optB88-vdW. At 525 to 575 °C in rev-vdW-DF2 the deposit rises in step with the precursor's dose, though the precursor alone deposits almost nothing. That run has only the shared steps, and may crowd the precursor's own O, N or Si differently, so either result may be false. In the model all sites are alike, and each fragment and top has the best place that was found, so on this face every site can act as the step's edge, and the terraces have no paths of their own. As the precursor lands, a ligand already lets go of much of its hold on the metal, so its binding includes that, and its first barriers aren't those of the whole molecule. Whether a search finds such a form is partly chance, and can make similar precursors' binding differ by over 2 eV. The precursor's carbon has no sink in the model's main runs, so any that stays shuts the face, and limits the growth by assumption. A lack of deposition by the precursor alone, or a window's upper end, is therefore no sign that it's stable. In the other limit, if its carbon can also become graphite with no barrier, which may be too easy, the precursor alone first goes on depositing at 50 °C in rev-vdW-DF2. Only bare C atoms and chains become graphite, so any other fragments can jam the face, and delay that by over 100 K.", "rev-vdW-DF2": 323.0, "r²SCAN+rVV10": 748.0, "optB88-vdW": 323.0, "RPBE": 398.0}, {"member": "Ir(EtCp)(cod)", "note": "In the model all sites are alike, and each fragment and top has the best place that was found, so on this face every site can act as the step's edge, and the terraces have no paths of their own. As the precursor lands, a ligand already lets go of much of its hold on the metal, so its binding includes that, and its first barriers aren't those of the whole molecule. Whether a search finds such a form is partly chance, and can make similar precursors' binding differ by over 2 eV. The precursor's carbon has no sink in the model's main runs, so any that stays shuts the face, and limits the growth by assumption. A lack of deposition by the precursor alone, or a window's upper end, is therefore no sign that it's stable. In the other limit, if its carbon can also become graphite with no barrier, which may be too easy, the precursor alone first goes on depositing at 375 °C in rev-vdW-DF2. Only bare C atoms and chains become graphite, so any other fragments can jam the face, and delay that by over 100 K.", "rev-vdW-DF2": 648.0, "r²SCAN+rVV10": 673.0, "optB88-vdW": 673.0, "RPBE": 673.0}, {"member": "Ir(MeCp)(chd)", "note": "In the model all sites are alike, and each fragment and top has the best place that was found, so on this face every site can act as the step's edge, and the terraces have no paths of their own. As the precursor lands, a ligand already lets go of much of its hold on the metal, so its binding includes that, and its first barriers aren't those of the whole molecule. Whether a search finds such a form is partly chance, and can make similar precursors' binding differ by over 2 eV. The precursor's carbon has no sink in the model's main runs, so any that stays shuts the face, and limits the growth by assumption. A lack of deposition by the precursor alone, or a window's upper end, is therefore no sign that it's stable. In the other limit, if its carbon can also become graphite with no barrier, which may be too easy, the precursor alone first goes on depositing at 75 °C in rev-vdW-DF2. Only bare C atoms and chains become graphite, so any other fragments can jam the face, and delay that by over 100 K.", "rev-vdW-DF2": 348.0, "r²SCAN+rVV10": 373.0, "optB88-vdW": 348.0, "RPBE": 498.0}, {"member": "Ir(MeCp)(cod)", "note": "In the model all sites are alike, and each fragment and top has the best place that was found, so on this face every site can act as the step's edge, and the terraces have no paths of their own. As the precursor lands, a ligand already lets go of much of its hold on the metal, so its binding includes that, and its first barriers aren't those of the whole molecule. Whether a search finds such a form is partly chance, and can make similar precursors' binding differ by over 2 eV. The precursor's carbon has no sink in the model's main runs, so any that stays shuts the face, and limits the growth by assumption. A lack of deposition by the precursor alone, or a window's upper end, is therefore no sign that it's stable. In the other limit, if its carbon can also become graphite with no barrier, which may be too easy, the precursor alone first goes on depositing at 375 °C in rev-vdW-DF2. Only bare C atoms and chains become graphite, so any other fragments can jam the face, and delay that by over 100 K.", "rev-vdW-DF2": 648.0, "r²SCAN+rVV10": 673.0, "optB88-vdW": 648.0, "RPBE": 548.0}, {"member": "Ir(acac)(CO)2", "note": "In the model all sites are alike, and each fragment and top has the best place that was found, so on this face every site can act as the step's edge, and the terraces have no paths of their own. As the precursor lands, a ligand already lets go of much of its hold on the metal, so its binding includes that, and its first barriers aren't those of the whole molecule. Whether a search finds such a form is partly chance, and can make similar precursors' binding differ by over 2 eV. The precursor's carbon has no sink in the model's main runs, so any that stays shuts the face, and limits the growth by assumption. A lack of deposition by the precursor alone, or a window's upper end, is therefore no sign that it's stable. In the other limit, if its carbon can also become graphite with no barrier, which may be too easy, the precursor alone first goes on depositing at 200 °C in rev-vdW-DF2. Only bare C atoms and chains become graphite, so any other fragments can jam the face, and delay that by over 100 K.", "rev-vdW-DF2": 473.0, "r²SCAN+rVV10": 498.0, "optB88-vdW": 498.0, "RPBE": 448.0}, {"member": "Ir(acac)3", "note": "No temperature can be given in RPBE. In the model all sites are alike, and each fragment and top has the best place that was found, so on this face every site can act as the step's edge, and the terraces have no paths of their own. The precursor's carbon has no sink in the model's main runs, so any that stays shuts the face, and limits the growth by assumption. A lack of deposition by the precursor alone, or a window's upper end, is therefore no sign that it's stable. In the other limit, if its carbon can also become graphite with no barrier, which may be too easy, the precursor alone first goes on depositing at 250 °C in rev-vdW-DF2. Only bare C atoms and chains become graphite, so any other fragments can jam the face, and delay that by over 100 K.", "rev-vdW-DF2": 523.0, "r²SCAN+rVV10": 548.0, "optB88-vdW": 498.0}, {"member": "Ir(cod)Cp", "note": "With shared crowding, 648 K. In the model all sites are alike, and each fragment and top has the best place that was found, so on this face every site can act as the step's edge, and the terraces have no paths of their own. As the precursor lands, a ligand already lets go of much of its hold on the metal, so its binding includes that, and its first barriers aren't those of the whole molecule. Whether a search finds such a form is partly chance, and can make similar precursors' binding differ by over 2 eV. The precursor's carbon has no sink in the model's main runs, so any that stays shuts the face, and limits the growth by assumption. A lack of deposition by the precursor alone, or a window's upper end, is therefore no sign that it's stable. In the other limit, if its carbon can also become graphite with no barrier, which may be too easy, the precursor alone first goes on depositing at 400 °C in rev-vdW-DF2. Only bare C atoms and chains become graphite, so any other fragments can jam the face, and delay that by over 100 K.", "rev-vdW-DF2": 673.0, "r²SCAN+rVV10": 673.0, "optB88-vdW": 673.0, "RPBE": 573.0}, {"member": "Ir(hfac)(CO)2", "note": "No temperature can be given in rev-vdW-DF2, optB88-vdW and RPBE. In the model all sites are alike, and each fragment and top has the best place that was found, so on this face every site can act as the step's edge, and the terraces have no paths of their own. As the precursor lands, a ligand already lets go of much of its hold on the metal, so its binding includes that, and its first barriers aren't those of the whole molecule. Whether a search finds such a form is partly chance, and can make similar precursors' binding differ by over 2 eV. The precursor's carbon has no sink in the model's main runs, so any that stays shuts the face, and limits the growth by assumption. A lack of deposition by the precursor alone, or a window's upper end, is therefore no sign that it's stable. In the other limit, if its carbon can also become graphite with no barrier, which may be too easy, the precursor alone still stops up to 650 °C in rev-vdW-DF2. Other residues, or fragments that don't reach bare C, can still shut the face, so that is no sign of stability either.", "r²SCAN+rVV10": 923.0}, {"member": "IrCp(CO)2", "note": "In the model all sites are alike, and each fragment and top has the best place that was found, so on this face every site can act as the step's edge, and the terraces have no paths of their own. As the precursor lands, a ligand already lets go of much of its hold on the metal, so its binding includes that, and its first barriers aren't those of the whole molecule. Whether a search finds such a form is partly chance, and can make similar precursors' binding differ by over 2 eV. The precursor's carbon has no sink in the model's main runs, so any that stays shuts the face, and limits the growth by assumption. A lack of deposition by the precursor alone, or a window's upper end, is therefore no sign that it's stable. In the other limit, if its carbon can also become graphite with no barrier, which may be too easy, the precursor alone first goes on depositing at 425 °C in rev-vdW-DF2. Only bare C atoms and chains become graphite, so any other fragments can jam the face, and delay that by over 100 K.", "rev-vdW-DF2": 698.0, "r²SCAN+rVV10": 698.0, "optB88-vdW": 698.0, "RPBE": 648.0}]}, {"quantity": "the width of the film's window of self-limited growth up to 400 °C, in K (25 for each temperature in it)", "methods_and_checks": ["Our own mean-field simulations of thermal ALD on one face of the film, every 25 °C from 50 to 650 °C, with rate constants from plane-wave DFT: rev-vdW-DF2's structures and vibrations, and each functional's single points. Doses are 10 Pa of the precursor for 2 s and 100 Pa of each co-reactant for 10 s. optB88-vdW is close kin to rev-vdW-DF2, and RPBE has no dispersion, which can give a molecule a false barrier to landing. The model has only the film's own surface and buries free carbon only where a quantity says so, so it can miss the decomposition that ends a real window. It assumes that by-products never return, so that an uphill cycle can run, that a dose of Si or B limits itself, and that just one layer of a compound film can react in a cycle, and mixes freely. It also assumes that H and a co-reactant's own species don't crowd the precursor's, though in DFT's layers they do. Many windows rest on that, so a note gives rev-vdW-DF2's value with shared crowding where it differs. Each cycle has its own list of steps, whose choice can change a carbon-bearing precursor's growth hundreds of times, and decide whether there is any. A full layer can jam, since a step's products need their whole size in it, which can give a false lack of growth. Growth can be very sensitive to those sizes: making one residue 7% smaller cut one cycle's a hundredfold, and giving fragments that differ only in H their own sizes, in place of one, moved some onsets by over 200 K, in several functionals alike. Growth counts as the film's where it's near its composition, the precursor doesn't go on depositing with its residues, and no one foreign solid stays favoured, with over one atom a nm² of its foreign elements on the face, through all the doses (in unlimited growth, the precursor's) of the last cycle, or of most of the last ones where they swing. One usually is after some dose, so a real film may be impure. Growth doesn't count as self-limited where a longer dose of the precursor, or of a co-reactant with Al or Zn, was found to raise the deposit steeply, to several layers. All four functionals put every checked deposition from a halide, a carbonyl or RuO4 too far uphill, by about half of its enthalpy's mean size, so a lack of growth, or etching, may be false even where they agree. This model missed our pass mark against published processes (70% of each outcome right, and temperatures within 50 K, better than guessing their median and 75% in order). So did an earlier version, whose cases guided its changes. It ran at its own doses, on flat faces, and is fitted to no case, but wasn't built blind to any. Growth counted, self-limited or not, at any temperature that the paper tried, unless one foreign solid stayed favoured. The figures are rev-vdW-DF2's. Its new cases are too few for a pass. Of 6 processes that grew the metal, it grew it in 3, but all of those are just old cases with one more dose. In 6 that grew an oxide or a nitride, it grew no metal, but nothing else either. For 7 precursors, its temperatures of decomposition were a mean 219 K from the published ones (42% of the absolute temperature; +162 K with its sign), or 120 K (23%; +40 K) if their carbon can become graphite, against 85 K for guessing their median. Many of the published ones are only upper bounds, and one is disputed. On the old cases, which are no test of the changes, it grew the metal in 19 of the 24 that did (RPBE in 4, and rev-vdW-DF2 in 2 if every adsorbate crowds every other), and wrongly in 3 of the 11 that didn't. It was off by 78 K (16%; +58 K) in 18 lowest reported temperatures of growth, against 47 K for guessing, and by 267 K (50%; +255 K) in 8 of decomposition, or 126 K (24%; +37 K) with graphite, against 86 K. Temperatures outside 50 to 650 °C count as those ends, and without graphite 9 of the 15 precursors didn't decompose below 650 °C. Most of the processes that grew the metal burn the ligands of Ru, Rh or Ir, and none confirms the model's growth from a chloride, or of a silicide or an aluminide. The model also missed our pass mark on published processes for Co, Cu, Ni, Pt, W and four nitrides, with no silicide or aluminide among them. They were listed beforehand, but the model was then changed after runs on closely related cycles, and a few weren't calculated. In rev-vdW-DF2 it grew the metal in 13 of 15 that did (7 if every adsorbate crowds every other, and 4 in RPBE), though two of those were only a Cu precursor's own decomposition. The count stayed at 13 until more of nitrogen's steps were added, which made it 14, but that came after these results had been seen, so the gain is no test. It grew the metal in just 2 of 12 more that had been set aside as poorer tests. It grew a conducting nitride in 2 of 10 that did, and only from 450 °C. Of 28 that gave an oxide, another nitride or nothing, it wrongly grew the conductor in 11 (4 with that crowding), and nothing in 14. With O₂ or O₃ as the only co-reactant, all 12 processes of Co, Cu, Ni and W really gave oxides, but it gave the metal in 7. It was off by a mean 122 K (23% of the absolute temperature; +89 K with its sign) in 11 lowest reported temperatures of growth, most of all on the nitrides, against 79 K for guessing their median. In 11 temperatures of decomposition, many only bounds and none on Cu or Ni, it was off by 264 K (51%; +264 K), or 135 K (26%; +84 K) with graphite, against 66 K. Those figures count as 650 °C the 2 that didn't grow below that, and the 7 that didn't decompose (1 with graphite)."], "members": [{"member": "Ir(C2H4)2(acac)", "note": "With shared crowding, 200 K. The precursor's own deposition leaves 0 K of rev-vdW-DF2's window if its carbon can also become graphite with no barrier. At 300 °C rev-vdW-DF2 favours solid C after Ir(C2H4)2(acac), by 1.07 eV an atom. The model keeps such atoms on top, for another dose to remove, so a real film may be less pure, or that solid. In the model all sites are alike, and each fragment and top has the best place that was found, so on this face every site can act as the step's edge, and the terraces have no paths of their own. The precursor's carbon has no sink in the model's main runs, so any that stays shuts the face, and limits the growth by assumption. A lack of deposition by the precursor alone, or a window's upper end, is therefore no sign that it's stable. In the other limit, if its carbon can also become graphite with no barrier, which may be too easy, the precursor alone first goes on depositing at 200 °C in rev-vdW-DF2. Only bare C atoms and chains become graphite, so any other fragments can jam the face, and delay that by over 100 K.", "rev-vdW-DF2": 225.0, "r²SCAN+rVV10": 225.0, "optB88-vdW": 225.0, "RPBE": 150.0}, {"member": "Ir(C2H4)2Cp", "note": "With shared crowding, 100 K. The precursor's own deposition leaves 250 K of rev-vdW-DF2's window if its carbon can also become graphite with no barrier. At 275 °C rev-vdW-DF2 favours solid C after Ir(C2H4)2Cp, by 1.11 eV an atom. The model keeps such atoms on top, for another dose to remove, so a real film may be less pure, or that solid. In the model all sites are alike, and each fragment and top has the best place that was found, so on this face every site can act as the step's edge, and the terraces have no paths of their own. As the precursor lands, a ligand already lets go of much of its hold on the metal, so its binding includes that, and its first barriers aren't those of the whole molecule. Whether a search finds such a form is partly chance, and can make similar precursors' binding differ by over 2 eV. The precursor's carbon has no sink in the model's main runs, so any that stays shuts the face, and limits the growth by assumption. A lack of deposition by the precursor alone, or a window's upper end, is therefore no sign that it's stable. In the other limit, if its carbon can also become graphite with no barrier, which may be too easy, the precursor alone first goes on depositing at 400 °C in rev-vdW-DF2. Only bare C atoms and chains become graphite, so any other fragments can jam the face, and delay that by over 100 K. At 225 °C in rev-vdW-DF2; 225 °C in r²SCAN+rVV10 the cycles don't settle, but swing, and their mean is given. Such swings need the model's uniform layer, and may not be real.", "rev-vdW-DF2": 275.0, "r²SCAN+rVV10": 275.0, "optB88-vdW": 375.0, "RPBE": 375.0}, {"member": "Ir(CH2CHCH2)(CO)3", "note": "With shared crowding, 50 K. In the model all sites are alike, and each fragment and top has the best place that was found, so on this face every site can act as the step's edge, and the terraces have no paths of their own. As the precursor lands, a ligand already lets go of much of its hold on the metal, so its binding includes that, and its first barriers aren't those of the whole molecule. Whether a search finds such a form is partly chance, and can make similar precursors' binding differ by over 2 eV. The precursor's carbon has no sink in the model's main runs, so any that stays shuts the face, and limits the growth by assumption. A lack of deposition by the precursor alone, or a window's upper end, is therefore no sign that it's stable. In the other limit, if its carbon can also become graphite with no barrier, which may be too easy, the precursor alone first goes on depositing at 50 °C in rev-vdW-DF2. Only bare C atoms and chains become graphite, so any other fragments can jam the face, and delay that by over 100 K.", "rev-vdW-DF2": 0.0, "r²SCAN+rVV10": 0.0, "optB88-vdW": 0.0, "RPBE": 300.0}, {"member": "Ir(CH2CHCH2)3", "note": "With shared crowding, 0 K. The precursor's own deposition leaves 0 K of rev-vdW-DF2's window if its carbon can also become graphite with no barrier. At 300 °C rev-vdW-DF2 favours solid C after Ir(CH2CHCH2)3, by 1.25 eV an atom. The model keeps such atoms on top, for another dose to remove, so a real film may be less pure, or that solid. In the model all sites are alike, and each fragment and top has the best place that was found, so on this face every site can act as the step's edge, and the terraces have no paths of their own. As the precursor lands, a ligand already lets go of much of its hold on the metal, so its binding includes that, and its first barriers aren't those of the whole molecule. Whether a search finds such a form is partly chance, and can make similar precursors' binding differ by over 2 eV. The precursor's carbon has no sink in the model's main runs, so any that stays shuts the face, and limits the growth by assumption. A lack of deposition by the precursor alone, or a window's upper end, is therefore no sign that it's stable. In the other limit, if its carbon can also become graphite with no barrier, which may be too easy, the precursor alone first goes on depositing at 50 °C in rev-vdW-DF2. Only bare C atoms and chains become graphite, so any other fragments can jam the face, and delay that by over 100 K. Growth counts as self-limited at 300 °C in rev-vdW-DF2; 350 °C in r²SCAN+rVV10; 300 °C in optB88-vdW, though it's unlimited at a lower temperature. Only thresholds tell the two apart, so it may still rise in step with the dose.", "rev-vdW-DF2": 25.0, "r²SCAN+rVV10": 25.0, "optB88-vdW": 25.0, "RPBE": 150.0}, {"member": "Ir(CH2CHCHCH2)Cp", "note": "With shared crowding, 125 K. The precursor's own deposition leaves 175 K of rev-vdW-DF2's window if its carbon can also become graphite with no barrier. At 300 °C rev-vdW-DF2 favours solid C after Ir(CH2CHCHCH2)Cp, by 1.12 eV an atom. The model keeps such atoms on top, for another dose to remove, so a real film may be less pure, or that solid. In the model all sites are alike, and each fragment and top has the best place that was found, so on this face every site can act as the step's edge, and the terraces have no paths of their own. As the precursor lands, a ligand already lets go of much of its hold on the metal, so its binding includes that, and its first barriers aren't those of the whole molecule. Whether a search finds such a form is partly chance, and can make similar precursors' binding differ by over 2 eV. The precursor's carbon has no sink in the model's main runs, so any that stays shuts the face, and limits the growth by assumption. A lack of deposition by the precursor alone, or a window's upper end, is therefore no sign that it's stable. In the other limit, if its carbon can also become graphite with no barrier, which may be too easy, the precursor alone first goes on depositing at 375 °C in rev-vdW-DF2. Only bare C atoms and chains become graphite, so any other fragments can jam the face, and delay that by over 100 K. At 275 °C in rev-vdW-DF2; 275 °C in r²SCAN+rVV10 the cycles don't settle, but swing, and their mean is given. Such swings need the model's uniform layer, and may not be real.", "rev-vdW-DF2": 225.0, "r²SCAN+rVV10": 225.0, "optB88-vdW": 250.0, "RPBE": 300.0}, {"member": "Ir(EtCp)(chd)", "note": "With shared crowding, 100 K. The precursor's own deposition leaves 275 K of rev-vdW-DF2's window if its carbon can also become graphite with no barrier. At 250 °C rev-vdW-DF2 favours solid C after Ir(EtCp)(chd), by 0.80 eV an atom. The model keeps such atoms on top, for another dose to remove, so a real film may be less pure, or that solid. At 525 to 575 °C in rev-vdW-DF2 the deposit rises in step with the precursor's dose, though the precursor alone deposits almost nothing. That run has only the shared steps, and may crowd the precursor's own O, N or Si differently, so either result may be false. In the model all sites are alike, and each fragment and top has the best place that was found, so on this face every site can act as the step's edge, and the terraces have no paths of their own. As the precursor lands, a ligand already lets go of much of its hold on the metal, so its binding includes that, and its first barriers aren't those of the whole molecule. Whether a search finds such a form is partly chance, and can make similar precursors' binding differ by over 2 eV. The precursor's carbon has no sink in the model's main runs, so any that stays shuts the face, and limits the growth by assumption. A lack of deposition by the precursor alone, or a window's upper end, is therefore no sign that it's stable. In the other limit, if its carbon can also become graphite with no barrier, which may be too easy, the precursor alone first goes on depositing at 50 °C in rev-vdW-DF2. Only bare C atoms and chains become graphite, so any other fragments can jam the face, and delay that by over 100 K. Growth counts as self-limited at 75 to 500 °C in rev-vdW-DF2; 175 to 400 °C in optB88-vdW; 450 to 650 °C in RPBE, though it's unlimited at a lower temperature. Only thresholds tell the two apart, so it may still rise in step with the dose. ", "rev-vdW-DF2": 300.0, "r²SCAN+rVV10": 100.0, "optB88-vdW": 175.0, "RPBE": 0.0}, {"member": "Ir(EtCp)(cod)", "note": "With shared crowding, 0 K. The precursor's own deposition leaves 50 K of rev-vdW-DF2's window if its carbon can also become graphite with no barrier. At 375 °C rev-vdW-DF2 favours solid C after Ir(EtCp)(cod), by 0.72 eV an atom. The model keeps such atoms on top, for another dose to remove, so a real film may be less pure, or that solid. In the model all sites are alike, and each fragment and top has the best place that was found, so on this face every site can act as the step's edge, and the terraces have no paths of their own. As the precursor lands, a ligand already lets go of much of its hold on the metal, so its binding includes that, and its first barriers aren't those of the whole molecule. Whether a search finds such a form is partly chance, and can make similar precursors' binding differ by over 2 eV. The precursor's carbon has no sink in the model's main runs, so any that stays shuts the face, and limits the growth by assumption. A lack of deposition by the precursor alone, or a window's upper end, is therefore no sign that it's stable. In the other limit, if its carbon can also become graphite with no barrier, which may be too easy, the precursor alone first goes on depositing at 375 °C in rev-vdW-DF2. Only bare C atoms and chains become graphite, so any other fragments can jam the face, and delay that by over 100 K. At 350 °C in r²SCAN+rVV10; 350 °C in optB88-vdW the cycles don't settle, but swing, and their mean is given. Such swings need the model's uniform layer, and may not be real.", "rev-vdW-DF2": 100.0, "optB88-vdW": 50.0}, {"member": "Ir(MeCp)(chd)", "note": "With shared crowding, 0 K. The precursor's own deposition leaves 25 K of rev-vdW-DF2's window if its carbon can also become graphite with no barrier. At 375 °C rev-vdW-DF2 favours solid C after Ir(MeCp)(chd), by 0.79 eV an atom. The model keeps such atoms on top, for another dose to remove, so a real film may be less pure, or that solid. In the model all sites are alike, and each fragment and top has the best place that was found, so on this face every site can act as the step's edge, and the terraces have no paths of their own. As the precursor lands, a ligand already lets go of much of its hold on the metal, so its binding includes that, and its first barriers aren't those of the whole molecule. Whether a search finds such a form is partly chance, and can make similar precursors' binding differ by over 2 eV. The precursor's carbon has no sink in the model's main runs, so any that stays shuts the face, and limits the growth by assumption. A lack of deposition by the precursor alone, or a window's upper end, is therefore no sign that it's stable. In the other limit, if its carbon can also become graphite with no barrier, which may be too easy, the precursor alone first goes on depositing at 75 °C in rev-vdW-DF2. Only bare C atoms and chains become graphite, so any other fragments can jam the face, and delay that by over 100 K. Growth counts as self-limited at 200 to 400 and 475 to 650 °C in rev-vdW-DF2; 200, 300 to 400 and 525 to 650 °C in r²SCAN+rVV10; 275 and 550 to 650 °C in optB88-vdW, though it's unlimited at a lower temperature. Only thresholds tell the two apart, so it may still rise in step with the dose. At 350 °C in rev-vdW-DF2 the cycles don't settle, but swing, and their mean is given. Such swings need the model's uniform layer, and may not be real.", "optB88-vdW": 0.0, "RPBE": 300.0}, {"member": "Ir(MeCp)(cod)", "note": "With shared crowding, 0 K. The precursor's own deposition leaves 0 K of rev-vdW-DF2's window if its carbon can also become graphite with no barrier. At 400 °C rev-vdW-DF2 favours solid C after Ir(MeCp)(cod), by 1.10 eV an atom. The model keeps such atoms on top, for another dose to remove, so a real film may be less pure, or that solid. In the model all sites are alike, and each fragment and top has the best place that was found, so on this face every site can act as the step's edge, and the terraces have no paths of their own. As the precursor lands, a ligand already lets go of much of its hold on the metal, so its binding includes that, and its first barriers aren't those of the whole molecule. Whether a search finds such a form is partly chance, and can make similar precursors' binding differ by over 2 eV. The precursor's carbon has no sink in the model's main runs, so any that stays shuts the face, and limits the growth by assumption. A lack of deposition by the precursor alone, or a window's upper end, is therefore no sign that it's stable. In the other limit, if its carbon can also become graphite with no barrier, which may be too easy, the precursor alone first goes on depositing at 375 °C in rev-vdW-DF2. Only bare C atoms and chains become graphite, so any other fragments can jam the face, and delay that by over 100 K. At 350 to 375 °C in rev-vdW-DF2; 400 to 425 °C in r²SCAN+rVV10; 325 to 350 °C in optB88-vdW the cycles don't settle, but swing, and their mean is given. Such swings need the model's uniform layer, and may not be real.", "rev-vdW-DF2": 25.0, "r²SCAN+rVV10": 0.0, "optB88-vdW": 50.0, "RPBE": 175.0}, {"member": "Ir(acac)(CO)2", "note": "With shared crowding, 200 K. The precursor's own deposition leaves 0 K of rev-vdW-DF2's window if its carbon can also become graphite with no barrier. At 300 °C rev-vdW-DF2 favours solid C after Ir(acac)(CO)2, by 1.12 eV an atom. The model keeps such atoms on top, for another dose to remove, so a real film may be less pure, or that solid. In the model all sites are alike, and each fragment and top has the best place that was found, so on this face every site can act as the step's edge, and the terraces have no paths of their own. As the precursor lands, a ligand already lets go of much of its hold on the metal, so its binding includes that, and its first barriers aren't those of the whole molecule. Whether a search finds such a form is partly chance, and can make similar precursors' binding differ by over 2 eV. The precursor's carbon has no sink in the model's main runs, so any that stays shuts the face, and limits the growth by assumption. A lack of deposition by the precursor alone, or a window's upper end, is therefore no sign that it's stable. In the other limit, if its carbon can also become graphite with no barrier, which may be too easy, the precursor alone first goes on depositing at 200 °C in rev-vdW-DF2. Only bare C atoms and chains become graphite, so any other fragments can jam the face, and delay that by over 100 K.", "rev-vdW-DF2": 225.0, "r²SCAN+rVV10": 225.0, "RPBE": 325.0}, {"member": "Ir(acac)3", "note": "The precursor's own deposition leaves 25 K of rev-vdW-DF2's window if its carbon can also become graphite with no barrier. At 325 °C rev-vdW-DF2 favours solid C after Ir(acac)3, by 0.65 eV an atom. The model keeps such atoms on top, for another dose to remove, so a real film may be less pure, or that solid. In the model all sites are alike, and each fragment and top has the best place that was found, so on this face every site can act as the step's edge, and the terraces have no paths of their own. The precursor's carbon has no sink in the model's main runs, so any that stays shuts the face, and limits the growth by assumption. A lack of deposition by the precursor alone, or a window's upper end, is therefore no sign that it's stable. In the other limit, if its carbon can also become graphite with no barrier, which may be too easy, the precursor alone first goes on depositing at 250 °C in rev-vdW-DF2. Only bare C atoms and chains become graphite, so any other fragments can jam the face, and delay that by over 100 K.", "rev-vdW-DF2": 200.0, "r²SCAN+rVV10": 175.0, "optB88-vdW": 200.0, "RPBE": 0.0}, {"member": "Ir(cod)Cp", "note": "With shared crowding, 0 K. The precursor's own deposition leaves 100 K of rev-vdW-DF2's window if its carbon can also become graphite with no barrier. At 350 °C rev-vdW-DF2 favours solid C after Ir(cod)Cp, by 1.31 eV an atom. The model keeps such atoms on top, for another dose to remove, so a real film may be less pure, or that solid. In the model all sites are alike, and each fragment and top has the best place that was found, so on this face every site can act as the step's edge, and the terraces have no paths of their own. As the precursor lands, a ligand already lets go of much of its hold on the metal, so its binding includes that, and its first barriers aren't those of the whole molecule. Whether a search finds such a form is partly chance, and can make similar precursors' binding differ by over 2 eV. The precursor's carbon has no sink in the model's main runs, so any that stays shuts the face, and limits the growth by assumption. A lack of deposition by the precursor alone, or a window's upper end, is therefore no sign that it's stable. In the other limit, if its carbon can also become graphite with no barrier, which may be too easy, the precursor alone first goes on depositing at 400 °C in rev-vdW-DF2. Only bare C atoms and chains become graphite, so any other fragments can jam the face, and delay that by over 100 K. At 300 to 325 °C in rev-vdW-DF2; 275 and 350 °C in r²SCAN+rVV10; 375 to 400 °C in optB88-vdW; 225 °C in RPBE the cycles don't settle, but swing, and their mean is given. Such swings need the model's uniform layer, and may not be real.", "rev-vdW-DF2": 125.0, "optB88-vdW": 0.0, "RPBE": 175.0}, {"member": "Ir(hfac)(CO)2", "note": "With shared crowding, 175 K. At 275 °C rev-vdW-DF2 favours solid C after Ir(hfac)(CO)2, by 0.75 eV an atom. The model keeps such atoms on top, for another dose to remove, so a real film may be less pure, or that solid. In the model all sites are alike, and each fragment and top has the best place that was found, so on this face every site can act as the step's edge, and the terraces have no paths of their own. As the precursor lands, a ligand already lets go of much of its hold on the metal, so its binding includes that, and its first barriers aren't those of the whole molecule. Whether a search finds such a form is partly chance, and can make similar precursors' binding differ by over 2 eV. The precursor's carbon has no sink in the model's main runs, so any that stays shuts the face, and limits the growth by assumption. A lack of deposition by the precursor alone, or a window's upper end, is therefore no sign that it's stable. In the other limit, if its carbon can also become graphite with no barrier, which may be too easy, the precursor alone still stops up to 650 °C in rev-vdW-DF2. Other residues, or fragments that don't reach bare C, can still shut the face, so that is no sign of stability either. At 175 to 200 °C in rev-vdW-DF2; 150 °C in r²SCAN+rVV10; 175 to 225 °C in optB88-vdW; 125 °C in RPBE the cycles don't settle, but swing, and their mean is given. Such swings need the model's uniform layer, and may not be real.", "rev-vdW-DF2": 275.0, "r²SCAN+rVV10": 250.0, "optB88-vdW": 250.0, "RPBE": 275.0}, {"member": "IrCp(CO)2", "note": "With shared crowding, 125 K. At 250 °C rev-vdW-DF2 favours solid C after IrCp(CO)2, by 1.55 eV an atom. The model keeps such atoms on top, for another dose to remove, so a real film may be less pure, or that solid. In the model all sites are alike, and each fragment and top has the best place that was found, so on this face every site can act as the step's edge, and the terraces have no paths of their own. As the precursor lands, a ligand already lets go of much of its hold on the metal, so its binding includes that, and its first barriers aren't those of the whole molecule. Whether a search finds such a form is partly chance, and can make similar precursors' binding differ by over 2 eV. The precursor's carbon has no sink in the model's main runs, so any that stays shuts the face, and limits the growth by assumption. A lack of deposition by the precursor alone, or a window's upper end, is therefore no sign that it's stable. In the other limit, if its carbon can also become graphite with no barrier, which may be too easy, the precursor alone first goes on depositing at 425 °C in rev-vdW-DF2. Only bare C atoms and chains become graphite, so any other fragments can jam the face, and delay that by over 100 K. Growth counts as self-limited at 600 to 650 °C in rev-vdW-DF2; 650 °C in r²SCAN+rVV10; 600 to 650 °C in optB88-vdW, but may not be saturated, since at up to 100 K less the deposit rises steeply with a longer dose.", "rev-vdW-DF2": 350.0, "r²SCAN+rVV10": 275.0, "optB88-vdW": 375.0, "RPBE": 300.0}, {"member": "IrF6", "note": "With shared crowding, 100 K. In the model all sites are alike, and each fragment and top has the best place that was found, so on this face every site can act as the step's edge, and the terraces have no paths of their own. IrF4 leaves as fast as its vapour pressure in the model allows at 50 to 75 °C in r²SCAN+rVV10; 50 °C in optB88-vdW. That rate is an upper bound, and the pressure can be several powers of ten off, so any etching, onset or end of growth there is unsure. ", "rev-vdW-DF2": 150.0, "optB88-vdW": 50.0, "RPBE": 0.0}]}]}